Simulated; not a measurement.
{"series": "Thermal ALD on Ru(0001) with O3 and then H2", "what_changes": "the metal's precursor", "about": "These values are gathered from the members' own records, and the series may have further members that aren't given here. A pair of members is compared in the methods that have both. The methods disagree on it if two put it in opposite orders, each by more than any stated margin, and it's otherwise too close to tell if one is within that margin. Signs are counted likewise. A percentage is null where the mean size is within the margin. Agreement between methods doesn't show that they're right.", "quantities": [{"quantity": "the lowest temperature at which the film grows, limited or not, in K", "methods_and_checks": ["Our own mean-field simulations of thermal ALD on one face of the film, every 25 °C from 50 to 650 °C, with rate constants from plane-wave DFT: rev-vdW-DF2's structures and vibrations, and each functional's single points. Doses are 10 Pa of the precursor for 2 s and 100 Pa of each co-reactant for 10 s. optB88-vdW is close kin to rev-vdW-DF2, and RPBE has no dispersion, which can give a molecule a false barrier to landing. The model has only the film's own surface and buries free carbon only where a quantity says so, so it can miss the decomposition that ends a real window. It assumes that by-products never return, so that an uphill cycle can run, that a dose of Si or B limits itself, and that just one layer of a compound film can react in a cycle, and mixes freely. It also assumes that H and a co-reactant's own species don't crowd the precursor's, though in DFT's layers they do. Many windows rest on that, so a note gives rev-vdW-DF2's value with shared crowding where it differs. Each cycle has its own list of steps, whose choice can change a carbon-bearing precursor's growth hundreds of times, and decide whether there is any. A full layer can jam, since a step's products need their whole size in it, which can give a false lack of growth. Growth counts as the film's where it's near its composition, the precursor doesn't go on depositing with its residues, and no one foreign solid stays favoured, with over one atom a nm² of its foreign elements on the face, through all the doses (in unlimited growth, the precursor's) of the last cycle, or of most of the last ones where they swing. One usually is after some dose, so a real film may be impure. Growth doesn't count as self-limited where a longer dose of the precursor, or of a co-reactant with Al or Zn, was found to raise the deposit steeply, to several layers. All four functionals put every checked deposition from a halide, a carbonyl or RuO4 too far uphill, by about half of its enthalpy's mean size, so a lack of growth, or etching, may be false even where they agree. This model missed our pass mark against published processes (70% of each outcome right, and temperatures within 50 K, better than guessing their median and 75% in order). So did an earlier version, whose cases guided its changes. It ran at its own doses, on flat faces, and is fitted to no case, but wasn't built blind to any. Growth counted, self-limited or not, at any temperature that the paper tried, unless one foreign solid stayed favoured. The figures are rev-vdW-DF2's. Its new cases are too few for a pass. Of 6 processes that grew the metal, it grew it in 3, but all of those are just old cases with one more dose. In 6 that grew an oxide or a nitride, it grew no metal, but nothing else either. For 7 precursors, its temperatures of decomposition were a mean 219 K from the published ones (42% of the absolute temperature; +162 K with its sign), or 120 K (23%; +40 K) if their carbon can become graphite, against 85 K for guessing their median. Many of the published ones are only upper bounds, and one is disputed. On the old cases, which are no test of the changes, it grew the metal in 19 of the 24 that did (RPBE in 4, and rev-vdW-DF2 in 2 if every adsorbate crowds every other), and wrongly in 3 of the 11 that didn't. It was off by 78 K (16%; +58 K) in 18 lowest reported temperatures of growth, against 47 K for guessing, and by 267 K (50%; +255 K) in 8 of decomposition, or 126 K (24%; +37 K) with graphite, against 86 K. Temperatures outside 50 to 650 °C count as those ends, and without graphite 9 of the 15 precursors didn't decompose below 650 °C. Most of the processes that grew the metal burn the ligands of Ru, Rh or Ir, and none confirms the model's growth from a chloride, or of a silicide or an aluminide. The model also missed our pass mark on published processes for Co, Cu, Ni, Pt, W and four nitrides, with no silicide or aluminide among them. They were listed beforehand, but the model was then changed after runs on closely related cycles, and a few weren't calculated. In rev-vdW-DF2 it grew the metal in 13 of 15 that did (7 if every adsorbate crowds every other, and 4 in RPBE), though two of those were only a Cu precursor's own decomposition. The count stayed at 13 until more of nitrogen's steps were added, which made it 14, but that came after these results had been seen, so the gain is no test. It grew the metal in just 2 of 12 more that had been set aside as poorer tests. It grew a conducting nitride in 2 of 10 that did, and only from 450 °C. Of 28 that gave an oxide, another nitride or nothing, it wrongly grew the conductor in 11 (4 with that crowding), and nothing in 14. With O₂ or O₃ as the only co-reactant, all 12 processes of Co, Cu, Ni and W really gave oxides, but it gave the metal in 7. It was off by a mean 122 K (23% of the absolute temperature; +89 K with its sign) in 11 lowest reported temperatures of growth, most of all on the nitrides, against 79 K for guessing their median. In 11 temperatures of decomposition, many only bounds and none on Cu or Ni, it was off by 264 K (51%; +264 K), or 135 K (26%; +84 K) with graphite, against 66 K. Those figures count as 650 °C the 2 that didn't grow below that, and the 7 that didn't decompose (1 with graphite)."], "members": [{"member": "Ru(C2H5)Cp(CO)2", "note": "With shared crowding, 848 K. At 325 °C rev-vdW-DF2 favours solid C after Ru(C2H5)Cp(CO)2, by 0.82 eV an atom; and RuO2 after O3, by 0.78 eV an atom. The model keeps such atoms on top, for another dose to remove, so a real film may be less pure, or that solid. The precursor's carbon has no sink in the model's main runs, so any that stays shuts the face, and limits the growth by assumption. A lack of deposition by the precursor alone, or a window's upper end, is therefore no sign that it's stable. In the other limit, if its carbon can also become graphite with no barrier, which may be too easy, the precursor alone first goes on depositing at 375 °C in rev-vdW-DF2. Only bare C atoms and chains become graphite, so any other fragments can jam the face, and delay that by over 100 K. Up to 400 °C the film is etched as RuO4 in only some functionals (375 to 400 °C in RPBE), so that may be their error.", "rev-vdW-DF2": 498.0, "r²SCAN+rVV10": 498.0, "optB88-vdW": 523.0}, {"member": "Ru(C6H6)(chd)", "note": "None up to 923 K in RPBE. With shared crowding, 773 K. The cycles already deposit from 473 K in r²SCAN+rVV10 (solid C), and only the favouring of that solid keeps this from counting. How much of it would form wasn't calculated. At 300 °C rev-vdW-DF2 favours solid C after Ru(C6H6)(chd), by 0.56 eV an atom; and RuO2 after O3, by 0.80 eV an atom. The model keeps such atoms on top, for another dose to remove, so a real film may be less pure, or that solid. Its outcome depends on steps whose tops weren't found. The precursor's carbon has no sink in the model's main runs, so any that stays shuts the face, and limits the growth by assumption. A lack of deposition by the precursor alone, or a window's upper end, is therefore no sign that it's stable. In the other limit, if its carbon can also become graphite with no barrier, which may be too easy, the precursor alone first goes on depositing at 50 °C in rev-vdW-DF2. Only bare C atoms and chains become graphite, so any other fragments can jam the face, and delay that by over 100 K. Growth counts as self-limited at 275 to 650 °C in r²SCAN+rVV10, though it's unlimited at a lower temperature. Only thresholds tell the two apart, so it may still rise in step with the dose. Up to 400 °C the film is etched as RuO4 in only some functionals (350 to 400 °C in RPBE), so that may be their error.", "r²SCAN+rVV10": 548.0}, {"member": "Ru(C6H6)(tmm)", "note": "None up to 923 K in RPBE. With shared crowding, 773 K. At 300 °C rev-vdW-DF2 favours solid C after Ru(C6H6)(tmm), by 0.70 eV an atom; and RuO2 after O3, by 0.80 eV an atom. The model keeps such atoms on top, for another dose to remove, so a real film may be less pure, or that solid. The precursor's carbon has no sink in the model's main runs, so any that stays shuts the face, and limits the growth by assumption. A lack of deposition by the precursor alone, or a window's upper end, is therefore no sign that it's stable. In the other limit, if its carbon can also become graphite with no barrier, which may be too easy, the precursor alone first goes on depositing at 275 °C in rev-vdW-DF2. Only bare C atoms and chains become graphite, so any other fragments can jam the face, and delay that by over 100 K. Up to 400 °C the film is etched as RuO4 in only some functionals (350 to 400 °C in RPBE), so that may be their error.", "r²SCAN+rVV10": 473.0}, {"member": "Ru(CH2CHCH2)2(cod)", "note": "None up to 923 K in RPBE. With shared crowding, none. At 300 °C rev-vdW-DF2 favours solid C after Ru(CH2CHCH2)2(cod), by 0.76 eV an atom; and RuO2 after O3, by 0.80 eV an atom. The model keeps such atoms on top, for another dose to remove, so a real film may be less pure, or that solid. The precursor's carbon has no sink in the model's main runs, so any that stays shuts the face, and limits the growth by assumption. A lack of deposition by the precursor alone, or a window's upper end, is therefore no sign that it's stable. In the other limit, if its carbon can also become graphite with no barrier, which may be too easy, the precursor alone first goes on depositing at 350 °C in rev-vdW-DF2. Only bare C atoms and chains become graphite, so any other fragments can jam the face, and delay that by over 100 K. At 300 °C in optB88-vdW the cycles don't settle, but swing, and their mean is given. Such swings need the model's uniform layer, and may not be real. Up to 400 °C the film is etched as RuO4 in only some functionals (350 to 400 °C in RPBE), so that may be their error.", "rev-vdW-DF2": 473.0, "r²SCAN+rVV10": 473.0, "optB88-vdW": 473.0}, {"member": "Ru(CH2CHCHCH2)(CO)3", "note": "With shared crowding, 698 K. How much of it would form wasn't calculated. At 250 °C rev-vdW-DF2 favours solid C after Ru(CH2CHCHCH2)(CO)3, by 0.99 eV an atom; and RuO2 after O3, by 0.84 eV an atom. The model keeps such atoms on top, for another dose to remove, so a real film may be less pure, or that solid. As the precursor lands, a ligand already lets go of much of its hold on the metal, so its binding includes that, and its first barriers aren't those of the whole molecule. Whether a search finds such a form is partly chance, and can make similar precursors' binding differ by over 2 eV. The precursor's carbon has no sink in the model's main runs, so any that stays shuts the face, and limits the growth by assumption. A lack of deposition by the precursor alone, or a window's upper end, is therefore no sign that it's stable. In the other limit, if its carbon can also become graphite with no barrier, which may be too easy, the precursor alone first goes on depositing at 250 °C in rev-vdW-DF2. Only bare C atoms and chains become graphite, so any other fragments can jam the face, and delay that by over 100 K. At 100 °C in optB88-vdW the cycles don't settle, but swing, and their mean is given. Such swings need the model's uniform layer, and may not be real.", "r²SCAN+rVV10": 423.0, "optB88-vdW": 498.0}, {"member": "Ru(CH2CHCHCH2)(PhEt)", "note": "With shared crowding, none. At 300 °C rev-vdW-DF2 favours solid C after Ru(CH2CHCHCH2)(PhEt), by 1.11 eV an atom; and RuO2 after O3, by 0.80 eV an atom. The model keeps such atoms on top, for another dose to remove, so a real film may be less pure, or that solid. As the precursor lands, a ligand already lets go of much of its hold on the metal, so its binding includes that, and its first barriers aren't those of the whole molecule. Whether a search finds such a form is partly chance, and can make similar precursors' binding differ by over 2 eV. The precursor's carbon has no sink in the model's main runs, so any that stays shuts the face, and limits the growth by assumption. A lack of deposition by the precursor alone, or a window's upper end, is therefore no sign that it's stable. Only bare C atoms and chains become graphite, so any other fragments can jam the face, and delay that by over 100 K. Up to 400 °C the film is etched as RuO4 in only some functionals (375 to 400 °C in RPBE), so that may be their error.", "r²SCAN+rVV10": 473.0, "RPBE": 473.0}, {"member": "Ru(CH3)Cp(CO)2", "note": "With shared crowding, 848 K. At 325 °C rev-vdW-DF2 favours solid C after Ru(CH3)Cp(CO)2, by 0.86 eV an atom; and RuO2 after O3, by 0.78 eV an atom. The model keeps such atoms on top, for another dose to remove, so a real film may be less pure, or that solid. The precursor's carbon has no sink in the model's main runs, so any that stays shuts the face, and limits the growth by assumption. A lack of deposition by the precursor alone, or a window's upper end, is therefore no sign that it's stable. In the other limit, if its carbon can also become graphite with no barrier, which may be too easy, the precursor alone first goes on depositing at 400 °C in rev-vdW-DF2. Only bare C atoms and chains become graphite, so any other fragments can jam the face, and delay that by over 100 K. Up to 400 °C the film is etched as RuO4 in only some functionals (375 to 400 °C in RPBE), so that may be their error.", "rev-vdW-DF2": 498.0, "r²SCAN+rVV10": 498.0, "optB88-vdW": 523.0, "RPBE": 473.0}, {"member": "Ru(CO)5", "note": "Perhaps lower in rev-vdW-DF2, optB88-vdW and RPBE. With shared crowding, 648 K. How much of it would form wasn't calculated. At 75 °C rev-vdW-DF2 favours solid RuO2 after O3, by 0.95 eV an atom; and RuO2 after H2, by 0.69 eV an atom. The model keeps such atoms on top, for another dose to remove, so a real film may be less pure, or that solid. The precursor's carbon has no sink in the model's main runs, so any that stays shuts the face, and limits the growth by assumption. A lack of deposition by the precursor alone, or a window's upper end, is therefore no sign that it's stable. In the other limit, if its carbon can also become graphite with no barrier, which may be too easy, the precursor alone first goes on depositing at 75 °C in rev-vdW-DF2. Only bare C atoms and chains become graphite, so any other fragments can jam the face, and delay that by over 100 K."}, {"member": "Ru(EtCp)(dmpd)", "note": "None up to 923 K in RPBE. With shared crowding, 848 K. At 300 °C rev-vdW-DF2 favours solid C after Ru(EtCp)(dmpd), by 0.68 eV an atom; and RuO2 after O3, by 0.80 eV an atom. The model keeps such atoms on top, for another dose to remove, so a real film may be less pure, or that solid. The precursor's carbon has no sink in the model's main runs, so any that stays shuts the face, and limits the growth by assumption. A lack of deposition by the precursor alone, or a window's upper end, is therefore no sign that it's stable. In the other limit, if its carbon can also become graphite with no barrier, which may be too easy, the precursor alone first goes on depositing at 250 °C in rev-vdW-DF2. Only bare C atoms and chains become graphite, so any other fragments can jam the face, and delay that by over 100 K. Up to 400 °C the film is etched as RuO4 in only some functionals (350 to 400 °C in RPBE), so that may be their error.", "rev-vdW-DF2": 473.0, "r²SCAN+rVV10": 498.0, "optB88-vdW": 498.0}, {"member": "Ru(EtCp)2", "note": "None up to 923 K in RPBE. With shared crowding, 798 K. At 300 °C rev-vdW-DF2 favours solid C after Ru(EtCp)2, by 0.58 eV an atom; and RuO2 after O3, by 0.80 eV an atom. The model keeps such atoms on top, for another dose to remove, so a real film may be less pure, or that solid. The precursor's carbon has no sink in the model's main runs, so any that stays shuts the face, and limits the growth by assumption. A lack of deposition by the precursor alone, or a window's upper end, is therefore no sign that it's stable. In the other limit, if its carbon can also become graphite with no barrier, which may be too easy, the precursor alone first goes on depositing at 250 °C in rev-vdW-DF2. Only bare C atoms and chains become graphite, so any other fragments can jam the face, and delay that by over 100 K. Up to 400 °C the film is etched as RuO4 in only some functionals (350 to 400 °C in RPBE), so that may be their error.", "r²SCAN+rVV10": 473.0}, {"member": "Ru(Me-amd)2(CO)2", "note": "None up to 923 K in RPBE. With shared crowding, 573 K. The cycles already deposit from 423 K in optB88-vdW (solid C), and only the favouring of that solid keeps this from counting. How much of it would form wasn't calculated. At 300 °C rev-vdW-DF2 favours solid C after Ru(Me-amd)2(CO)2, by 1.02 eV an atom; and RuO2 after O3, by 0.80 eV an atom. The model keeps such atoms on top, for another dose to remove, so a real film may be less pure, or that solid. As the precursor lands, a ligand already lets go of much of its hold on the metal, so its binding includes that, and its first barriers aren't those of the whole molecule. Whether a search finds such a form is partly chance, and can make similar precursors' binding differ by over 2 eV. The precursor's carbon has no sink in the model's main runs, so any that stays shuts the face, and limits the growth by assumption. A lack of deposition by the precursor alone, or a window's upper end, is therefore no sign that it's stable. Only bare C atoms and chains become graphite, so any other fragments can jam the face, and delay that by over 100 K. At 225 °C in r²SCAN+rVV10 the cycles don't settle, but swing, and their mean is given. Such swings need the model's uniform layer, and may not be real. Up to 400 °C the film is etched as RuO4 in only some functionals (350 to 400 °C in RPBE), so that may be their error.", "r²SCAN+rVV10": 498.0}, {"member": "Ru(MeCp)2", "note": "None up to 923 K in RPBE. With shared crowding, 823 K. At 300 °C rev-vdW-DF2 favours solid C after Ru(MeCp)2, by 0.68 eV an atom; and RuO2 after O3, by 0.80 eV an atom. The model keeps such atoms on top, for another dose to remove, so a real film may be less pure, or that solid. The precursor's carbon has no sink in the model's main runs, so any that stays shuts the face, and limits the growth by assumption. A lack of deposition by the precursor alone, or a window's upper end, is therefore no sign that it's stable. In the other limit, if its carbon can also become graphite with no barrier, which may be too easy, the precursor alone first goes on depositing at 375 °C in rev-vdW-DF2. Only bare C atoms and chains become graphite, so any other fragments can jam the face, and delay that by over 100 K. Up to 400 °C the film is etched as RuO4 in only some functionals (350 to 400 °C in RPBE), so that may be their error.", "rev-vdW-DF2": 473.0, "r²SCAN+rVV10": 498.0, "optB88-vdW": 473.0}, {"member": "Ru(PF3)5", "note": "None up to 923 K in rev-vdW-DF2 and RPBE. Up to 400 °C the film is etched as RuO4 in only some functionals (350 to 400 °C in RPBE), so that may be their error.", "r²SCAN+rVV10": 823.0, "optB88-vdW": 773.0}, {"member": "Ru(PhEt)(chd)", "note": "None up to 923 K in RPBE. With shared crowding, 773 K. How much of it would form wasn't calculated. At 300 °C rev-vdW-DF2 favours solid C after Ru(PhEt)(chd), by 1.25 eV an atom; and RuO2 after O3, by 0.80 eV an atom. The model keeps such atoms on top, for another dose to remove, so a real film may be less pure, or that solid. The precursor's carbon has no sink in the model's main runs, so any that stays shuts the face, and limits the growth by assumption. A lack of deposition by the precursor alone, or a window's upper end, is therefore no sign that it's stable. In the other limit, if its carbon can also become graphite with no barrier, which may be too easy, the precursor alone first goes on depositing at 225 °C in rev-vdW-DF2. Only bare C atoms and chains become graphite, so any other fragments can jam the face, and delay that by over 100 K. Up to 400 °C the film is etched as RuO4 in only some functionals (350 to 400 °C in RPBE), so that may be their error.", "r²SCAN+rVV10": 473.0}, {"member": "Ru(acac)2(CO)2", "note": "None up to 923 K in RPBE. With shared crowding, 573 K. The cycles already deposit from 398 K in r²SCAN+rVV10 (solid RuO2), and only the favouring of that solid keeps this from counting. How much of it would form wasn't calculated. At 250 °C rev-vdW-DF2 favours solid C after Ru(acac)2(CO)2, by 0.87 eV an atom; and RuO2 after O3, by 0.84 eV an atom. The model keeps such atoms on top, for another dose to remove, so a real film may be less pure, or that solid. The precursor's carbon has no sink in the model's main runs, so any that stays shuts the face, and limits the growth by assumption. A lack of deposition by the precursor alone, or a window's upper end, is therefore no sign that it's stable. Only bare C atoms and chains become graphite, so any other fragments can jam the face, and delay that by over 100 K. Up to 400 °C the film is etched as RuO4 in only some functionals (350 to 400 °C in RPBE), so that may be their error.", "r²SCAN+rVV10": 423.0, "optB88-vdW": 423.0}, {"member": "Ru(acac)3", "note": "None up to 923 K in RPBE. With shared crowding, 598 K. The cycles already deposit from 423 K in optB88-vdW (solid RuO2), and only the favouring of that solid keeps this from counting. How much of it would form wasn't calculated. At 275 °C rev-vdW-DF2 favours solid C after Ru(acac)3, by 0.83 eV an atom; and RuO2 after O3, by 0.82 eV an atom. The model keeps such atoms on top, for another dose to remove, so a real film may be less pure, or that solid. The precursor's carbon has no sink in the model's main runs, so any that stays shuts the face, and limits the growth by assumption. A lack of deposition by the precursor alone, or a window's upper end, is therefore no sign that it's stable. Only bare C atoms and chains become graphite, so any other fragments can jam the face, and delay that by over 100 K. Up to 400 °C the film is etched as RuO4 in only some functionals (350 to 400 °C in RPBE), so that may be their error.", "rev-vdW-DF2": 423.0}, {"member": "Ru(chd)(CO)3", "note": "With shared crowding, none. How much of it would form wasn't calculated. At 100 °C rev-vdW-DF2 favours solid C after Ru(chd)(CO)3, by 0.05 eV an atom; and RuO2 after O3, by 0.94 eV an atom; and RuO2 after H2, by 0.41 eV an atom. The model keeps such atoms on top, for another dose to remove, so a real film may be less pure, or that solid. The precursor's carbon has no sink in the model's main runs, so any that stays shuts the face, and limits the growth by assumption. A lack of deposition by the precursor alone, or a window's upper end, is therefore no sign that it's stable. In the other limit, if its carbon can also become graphite with no barrier, which may be too easy, the precursor alone first goes on depositing at 100 °C in rev-vdW-DF2. Only bare C atoms and chains become graphite, so any other fragments can jam the face, and delay that by over 100 K.", "rev-vdW-DF2": 348.0, "r²SCAN+rVV10": 398.0, "optB88-vdW": 348.0}, {"member": "Ru(cod)(CO)3", "note": "With shared crowding, 848 K. The cycles already deposit from 623 K in optB88-vdW (solid C), and only the favouring of that solid keeps this from counting. How much of it would form wasn't calculated. At 350 °C rev-vdW-DF2 favours solid C after Ru(cod)(CO)3, by 0.88 eV an atom; and RuO2 after O3, by 0.77 eV an atom. The model keeps such atoms on top, for another dose to remove, so a real film may be less pure, or that solid. The precursor's carbon has no sink in the model's main runs, so any that stays shuts the face, and limits the growth by assumption. A lack of deposition by the precursor alone, or a window's upper end, is therefore no sign that it's stable. In the other limit, if its carbon can also become graphite with no barrier, which may be too easy, the precursor alone first goes on depositing at 325 °C in rev-vdW-DF2. Only bare C atoms and chains become graphite, so any other fragments can jam the face, and delay that by over 100 K. At 300 °C in rev-vdW-DF2; 325 to 375 °C in optB88-vdW; 350 to 400 °C in RPBE the cycles don't settle, but swing, and their mean is given. Such swings need the model's uniform layer, and may not be real. Up to 400 °C the film is etched as RuO4 in only some functionals (375 °C in RPBE), so that may be their error.", "rev-vdW-DF2": 573.0, "r²SCAN+rVV10": 598.0, "optB88-vdW": 648.0, "RPBE": 698.0}, {"member": "Ru(cymene)(chd)", "note": "None up to 923 K in RPBE. With shared crowding, 773 K. At 300 °C rev-vdW-DF2 favours solid C after Ru(cymene)(chd), by 0.74 eV an atom; and RuO2 after O3, by 0.80 eV an atom. The model keeps such atoms on top, for another dose to remove, so a real film may be less pure, or that solid. The precursor's carbon has no sink in the model's main runs, so any that stays shuts the face, and limits the growth by assumption. A lack of deposition by the precursor alone, or a window's upper end, is therefore no sign that it's stable. In the other limit, if its carbon can also become graphite with no barrier, which may be too easy, the precursor alone first goes on depositing at 250 °C in rev-vdW-DF2. Only bare C atoms and chains become graphite, so any other fragments can jam the face, and delay that by over 100 K. Up to 400 °C the film is etched as RuO4 in only some functionals (350 to 400 °C in RPBE), so that may be their error.", "r²SCAN+rVV10": 473.0}, {"member": "Ru(cymene)(tmm)", "note": "None up to 923 K in RPBE. With shared crowding, 873 K. At 300 °C rev-vdW-DF2 favours solid C after Ru(cymene)(tmm), by 0.82 eV an atom; and RuO2 after O3, by 0.80 eV an atom. The model keeps such atoms on top, for another dose to remove, so a real film may be less pure, or that solid. The precursor's carbon has no sink in the model's main runs, so any that stays shuts the face, and limits the growth by assumption. A lack of deposition by the precursor alone, or a window's upper end, is therefore no sign that it's stable. In the other limit, if its carbon can also become graphite with no barrier, which may be too easy, the precursor alone first goes on depositing at 250 °C in rev-vdW-DF2. Only bare C atoms and chains become graphite, so any other fragments can jam the face, and delay that by over 100 K. Up to 400 °C the film is etched as RuO4 in only some functionals (350 to 400 °C in RPBE), so that may be their error.", "r²SCAN+rVV10": 473.0, "optB88-vdW": 473.0}, {"member": "Ru(dmbd)(CO)3", "note": "With shared crowding, none. At 300 °C rev-vdW-DF2 favours solid C after Ru(dmbd)(CO)3, by 0.78 eV an atom; and RuO2 after O3, by 0.80 eV an atom. The model keeps such atoms on top, for another dose to remove, so a real film may be less pure, or that solid. The precursor's carbon has no sink in the model's main runs, so any that stays shuts the face, and limits the growth by assumption. A lack of deposition by the precursor alone, or a window's upper end, is therefore no sign that it's stable. In the other limit, if its carbon can also become graphite with no barrier, which may be too easy, the precursor alone first goes on depositing at 275 °C in rev-vdW-DF2. Only bare C atoms and chains become graphite, so any other fragments can jam the face, and delay that by over 100 K.", "r²SCAN+rVV10": 473.0, "optB88-vdW": 473.0}, {"member": "Ru(dmpd)2", "note": "None up to 923 K in RPBE. With shared crowding, 723 K. At 325 °C rev-vdW-DF2 favours solid C after Ru(dmpd)2, by 1.11 eV an atom; and RuO2 after O3, by 0.78 eV an atom. The model keeps such atoms on top, for another dose to remove, so a real film may be less pure, or that solid. The precursor's carbon has no sink in the model's main runs, so any that stays shuts the face, and limits the growth by assumption. A lack of deposition by the precursor alone, or a window's upper end, is therefore no sign that it's stable. Only bare C atoms and chains become graphite, so any other fragments can jam the face, and delay that by over 100 K. Up to 400 °C the film is etched as RuO4 in only some functionals (350 to 400 °C in RPBE), so that may be their error.", "rev-vdW-DF2": 498.0, "r²SCAN+rVV10": 523.0, "optB88-vdW": 498.0}, {"member": "Ru(hfac)2(CO)2", "note": "None up to 923 K in RPBE. With shared crowding, 648 K. At 250 °C rev-vdW-DF2 favours solid C after Ru(hfac)2(CO)2, by 0.33 eV an atom; and RuO2 after O3, by 0.84 eV an atom. The model keeps such atoms on top, for another dose to remove, so a real film may be less pure, or that solid. The precursor's carbon has no sink in the model's main runs, so any that stays shuts the face, and limits the growth by assumption. A lack of deposition by the precursor alone, or a window's upper end, is therefore no sign that it's stable. In the other limit, if its carbon can also become graphite with no barrier, which may be too easy, the precursor alone still stops up to 650 °C in rev-vdW-DF2. Other residues, or fragments that don't reach bare C, can still shut the face, so that is no sign of stability either. Up to 400 °C the film is etched as RuO4 in only some functionals (350 to 400 °C in RPBE), so that may be their error.", "r²SCAN+rVV10": 398.0}, {"member": "Ru(tmm)(CO)3", "note": "With shared crowding, 598 K. At 250 °C rev-vdW-DF2 favours solid C after Ru(tmm)(CO)3, by 1.01 eV an atom; and RuO2 after O3, by 0.84 eV an atom. The model keeps such atoms on top, for another dose to remove, so a real film may be less pure, or that solid. The precursor's carbon has no sink in the model's main runs, so any that stays shuts the face, and limits the growth by assumption. A lack of deposition by the precursor alone, or a window's upper end, is therefore no sign that it's stable. In the other limit, if its carbon can also become graphite with no barrier, which may be too easy, the precursor alone first goes on depositing at 300 °C in rev-vdW-DF2. Only bare C atoms and chains become graphite, so any other fragments can jam the face, and delay that by over 100 K.", "r²SCAN+rVV10": 423.0, "RPBE": 398.0}, {"member": "Ru3(CO)12", "note": "Perhaps lower in rev-vdW-DF2 and RPBE. With shared crowding, 648 K. How much of it would form wasn't calculated. At 75 °C rev-vdW-DF2 favours solid RuO2 after O3, by 0.95 eV an atom; and RuO2 after H2, by 0.69 eV an atom. The model keeps such atoms on top, for another dose to remove, so a real film may be less pure, or that solid. The precursor's carbon has no sink in the model's main runs, so any that stays shuts the face, and limits the growth by assumption. A lack of deposition by the precursor alone, or a window's upper end, is therefore no sign that it's stable. In the other limit, if its carbon can also become graphite with no barrier, which may be too easy, the precursor alone first goes on depositing at 100 °C in rev-vdW-DF2. Only bare C atoms and chains become graphite, so any other fragments can jam the face, and delay that by over 100 K.", "optB88-vdW": 348.0}, {"member": "RuCp2", "note": "None up to 923 K in RPBE. With shared crowding, 848 K. At 325 °C rev-vdW-DF2 favours solid C after RuCp2, by 0.77 eV an atom; and RuO2 after O3, by 0.78 eV an atom. The model keeps such atoms on top, for another dose to remove, so a real film may be less pure, or that solid. The precursor's carbon has no sink in the model's main runs, so any that stays shuts the face, and limits the growth by assumption. A lack of deposition by the precursor alone, or a window's upper end, is therefore no sign that it's stable. In the other limit, if its carbon can also become graphite with no barrier, which may be too easy, the precursor alone first goes on depositing at 375 °C in rev-vdW-DF2. Only bare C atoms and chains become graphite, so any other fragments can jam the face, and delay that by over 100 K. Up to 400 °C the film is etched as RuO4 in only some functionals (350 to 400 °C in RPBE), so that may be their error.", "rev-vdW-DF2": 498.0, "r²SCAN+rVV10": 523.0, "optB88-vdW": 523.0}, {"member": "RuH2(PF3)4", "note": "None up to 923 K in RPBE. With shared crowding, 623 K. How much of it would form wasn't calculated. Up to 400 °C the film is etched as RuO4 in only some functionals (350 to 400 °C in RPBE), so that may be their error.", "r²SCAN+rVV10": 498.0, "optB88-vdW": 473.0}, {"member": "[RuCl2(CO)3]2", "note": "With shared crowding, 648 K. At 250 °C rev-vdW-DF2 favours solid RuO2 after O3, by 0.84 eV an atom. The model keeps such atoms on top, for another dose to remove, so a real film may be less pure, or that solid. The precursor's carbon has no sink in the model's main runs, so any that stays shuts the face, and limits the growth by assumption. A lack of deposition by the precursor alone, or a window's upper end, is therefore no sign that it's stable. In the other limit, if its carbon can also become graphite with no barrier, which may be too easy, the precursor alone first goes on depositing at 300 °C in rev-vdW-DF2. Only bare C atoms and chains become graphite, so any other fragments can jam the face, and delay that by over 100 K. RuCl3 (which is assumed to be as volatile as RuI3) leaves as fast as its vapour pressure in the model allows at 425 to 475 °C in rev-vdW-DF2; 375 to 550 °C in r²SCAN+rVV10; 425 to 525 °C in optB88-vdW. That rate is an upper bound, and the pressure can be several powers of ten off, so any etching, onset or end of growth there is unsure.", "r²SCAN+rVV10": 473.0, "RPBE": 473.0}]}, {"quantity": "the lowest temperature at which the precursor by itself goes on depositing its metal, or a carbide, nitride, oxide or phosphide of it, in K", "methods_and_checks": ["Our own mean-field simulations of thermal ALD on one face of the film, every 25 °C from 50 to 650 °C, with rate constants from plane-wave DFT: rev-vdW-DF2's structures and vibrations, and each functional's single points. Doses are 10 Pa of the precursor for 2 s and 100 Pa of each co-reactant for 10 s. optB88-vdW is close kin to rev-vdW-DF2, and RPBE has no dispersion, which can give a molecule a false barrier to landing. The model has only the film's own surface and buries free carbon only where a quantity says so, so it can miss the decomposition that ends a real window. It assumes that by-products never return, so that an uphill cycle can run, that a dose of Si or B limits itself, and that just one layer of a compound film can react in a cycle, and mixes freely. It also assumes that H and a co-reactant's own species don't crowd the precursor's, though in DFT's layers they do. Many windows rest on that, so a note gives rev-vdW-DF2's value with shared crowding where it differs. Each cycle has its own list of steps, whose choice can change a carbon-bearing precursor's growth hundreds of times, and decide whether there is any. A full layer can jam, since a step's products need their whole size in it, which can give a false lack of growth. Growth counts as the film's where it's near its composition, the precursor doesn't go on depositing with its residues, and no one foreign solid stays favoured, with over one atom a nm² of its foreign elements on the face, through all the doses (in unlimited growth, the precursor's) of the last cycle, or of most of the last ones where they swing. One usually is after some dose, so a real film may be impure. Growth doesn't count as self-limited where a longer dose of the precursor, or of a co-reactant with Al or Zn, was found to raise the deposit steeply, to several layers. All four functionals put every checked deposition from a halide, a carbonyl or RuO4 too far uphill, by about half of its enthalpy's mean size, so a lack of growth, or etching, may be false even where they agree. This model missed our pass mark against published processes (70% of each outcome right, and temperatures within 50 K, better than guessing their median and 75% in order). So did an earlier version, whose cases guided its changes. It ran at its own doses, on flat faces, and is fitted to no case, but wasn't built blind to any. Growth counted, self-limited or not, at any temperature that the paper tried, unless one foreign solid stayed favoured. The figures are rev-vdW-DF2's. Its new cases are too few for a pass. Of 6 processes that grew the metal, it grew it in 3, but all of those are just old cases with one more dose. In 6 that grew an oxide or a nitride, it grew no metal, but nothing else either. For 7 precursors, its temperatures of decomposition were a mean 219 K from the published ones (42% of the absolute temperature; +162 K with its sign), or 120 K (23%; +40 K) if their carbon can become graphite, against 85 K for guessing their median. Many of the published ones are only upper bounds, and one is disputed. On the old cases, which are no test of the changes, it grew the metal in 19 of the 24 that did (RPBE in 4, and rev-vdW-DF2 in 2 if every adsorbate crowds every other), and wrongly in 3 of the 11 that didn't. It was off by 78 K (16%; +58 K) in 18 lowest reported temperatures of growth, against 47 K for guessing, and by 267 K (50%; +255 K) in 8 of decomposition, or 126 K (24%; +37 K) with graphite, against 86 K. Temperatures outside 50 to 650 °C count as those ends, and without graphite 9 of the 15 precursors didn't decompose below 650 °C. Most of the processes that grew the metal burn the ligands of Ru, Rh or Ir, and none confirms the model's growth from a chloride, or of a silicide or an aluminide. The model also missed our pass mark on published processes for Co, Cu, Ni, Pt, W and four nitrides, with no silicide or aluminide among them. They were listed beforehand, but the model was then changed after runs on closely related cycles, and a few weren't calculated. In rev-vdW-DF2 it grew the metal in 13 of 15 that did (7 if every adsorbate crowds every other, and 4 in RPBE), though two of those were only a Cu precursor's own decomposition. The count stayed at 13 until more of nitrogen's steps were added, which made it 14, but that came after these results had been seen, so the gain is no test. It grew the metal in just 2 of 12 more that had been set aside as poorer tests. It grew a conducting nitride in 2 of 10 that did, and only from 450 °C. Of 28 that gave an oxide, another nitride or nothing, it wrongly grew the conductor in 11 (4 with that crowding), and nothing in 14. With O₂ or O₃ as the only co-reactant, all 12 processes of Co, Cu, Ni and W really gave oxides, but it gave the metal in 7. It was off by a mean 122 K (23% of the absolute temperature; +89 K with its sign) in 11 lowest reported temperatures of growth, most of all on the nitrides, against 79 K for guessing their median. In 11 temperatures of decomposition, many only bounds and none on Cu or Ni, it was off by 264 K (51%; +264 K), or 135 K (26%; +84 K) with graphite, against 66 K. Those figures count as 650 °C the 2 that didn't grow below that, and the 7 that didn't decompose (1 with graphite)."], "members": [{"member": "Ru(C2H5)Cp(CO)2", "note": "No temperature can be given in rev-vdW-DF2, r²SCAN+rVV10, optB88-vdW and RPBE. The precursor's carbon has no sink in the model's main runs, so any that stays shuts the face, and limits the growth by assumption. A lack of deposition by the precursor alone, or a window's upper end, is therefore no sign that it's stable. In the other limit, if its carbon can also become graphite with no barrier, which may be too easy, the precursor alone first goes on depositing at 375 °C in rev-vdW-DF2. Only bare C atoms and chains become graphite, so any other fragments can jam the face, and delay that by over 100 K."}, {"member": "Ru(C6H6)(chd)", "note": "No temperature can be given in RPBE. Perhaps lower in rev-vdW-DF2, r²SCAN+rVV10 and optB88-vdW. Its outcome depends on steps whose tops weren't found. The precursor's carbon has no sink in the model's main runs, so any that stays shuts the face, and limits the growth by assumption. A lack of deposition by the precursor alone, or a window's upper end, is therefore no sign that it's stable. In the other limit, if its carbon can also become graphite with no barrier, which may be too easy, the precursor alone first goes on depositing at 50 °C in rev-vdW-DF2. Only bare C atoms and chains become graphite, so any other fragments can jam the face, and delay that by over 100 K."}, {"member": "Ru(C6H6)(tmm)", "note": "No temperature can be given in rev-vdW-DF2, r²SCAN+rVV10, optB88-vdW and RPBE. The precursor's carbon has no sink in the model's main runs, so any that stays shuts the face, and limits the growth by assumption. A lack of deposition by the precursor alone, or a window's upper end, is therefore no sign that it's stable. In the other limit, if its carbon can also become graphite with no barrier, which may be too easy, the precursor alone first goes on depositing at 275 °C in rev-vdW-DF2. Only bare C atoms and chains become graphite, so any other fragments can jam the face, and delay that by over 100 K."}, {"member": "Ru(CH2CHCH2)2(cod)", "note": "No temperature can be given in rev-vdW-DF2, r²SCAN+rVV10, optB88-vdW and RPBE. The precursor's carbon has no sink in the model's main runs, so any that stays shuts the face, and limits the growth by assumption. A lack of deposition by the precursor alone, or a window's upper end, is therefore no sign that it's stable. In the other limit, if its carbon can also become graphite with no barrier, which may be too easy, the precursor alone first goes on depositing at 350 °C in rev-vdW-DF2. Only bare C atoms and chains become graphite, so any other fragments can jam the face, and delay that by over 100 K."}, {"member": "Ru(CH2CHCHCH2)(CO)3", "note": "No temperature can be given in r²SCAN+rVV10 and RPBE. With shared crowding, 873 K. As the precursor lands, a ligand already lets go of much of its hold on the metal, so its binding includes that, and its first barriers aren't those of the whole molecule. Whether a search finds such a form is partly chance, and can make similar precursors' binding differ by over 2 eV. The precursor's carbon has no sink in the model's main runs, so any that stays shuts the face, and limits the growth by assumption. A lack of deposition by the precursor alone, or a window's upper end, is therefore no sign that it's stable. In the other limit, if its carbon can also become graphite with no barrier, which may be too easy, the precursor alone first goes on depositing at 250 °C in rev-vdW-DF2. Only bare C atoms and chains become graphite, so any other fragments can jam the face, and delay that by over 100 K.", "rev-vdW-DF2": 898.0, "optB88-vdW": 848.0}, {"member": "Ru(CH2CHCHCH2)(PhEt)", "note": "No temperature can be given in rev-vdW-DF2, r²SCAN+rVV10, optB88-vdW and RPBE. As the precursor lands, a ligand already lets go of much of its hold on the metal, so its binding includes that, and its first barriers aren't those of the whole molecule. Whether a search finds such a form is partly chance, and can make similar precursors' binding differ by over 2 eV. The precursor's carbon has no sink in the model's main runs, so any that stays shuts the face, and limits the growth by assumption. A lack of deposition by the precursor alone, or a window's upper end, is therefore no sign that it's stable. Only bare C atoms and chains become graphite, so any other fragments can jam the face, and delay that by over 100 K."}, {"member": "Ru(CH3)Cp(CO)2", "note": "No temperature can be given in rev-vdW-DF2, r²SCAN+rVV10, optB88-vdW and RPBE. The precursor's carbon has no sink in the model's main runs, so any that stays shuts the face, and limits the growth by assumption. A lack of deposition by the precursor alone, or a window's upper end, is therefore no sign that it's stable. In the other limit, if its carbon can also become graphite with no barrier, which may be too easy, the precursor alone first goes on depositing at 400 °C in rev-vdW-DF2. Only bare C atoms and chains become graphite, so any other fragments can jam the face, and delay that by over 100 K."}, {"member": "Ru(CO)5", "note": "Perhaps lower in optB88-vdW and RPBE. The precursor's carbon has no sink in the model's main runs, so any that stays shuts the face, and limits the growth by assumption. A lack of deposition by the precursor alone, or a window's upper end, is therefore no sign that it's stable. In the other limit, if its carbon can also become graphite with no barrier, which may be too easy, the precursor alone first goes on depositing at 75 °C in rev-vdW-DF2. Only bare C atoms and chains become graphite, so any other fragments can jam the face, and delay that by over 100 K.", "rev-vdW-DF2": 348.0, "r²SCAN+rVV10": 398.0}, {"member": "Ru(EtCp)(dmpd)", "note": "No temperature can be given in rev-vdW-DF2, r²SCAN+rVV10, optB88-vdW and RPBE. The precursor's carbon has no sink in the model's main runs, so any that stays shuts the face, and limits the growth by assumption. A lack of deposition by the precursor alone, or a window's upper end, is therefore no sign that it's stable. In the other limit, if its carbon can also become graphite with no barrier, which may be too easy, the precursor alone first goes on depositing at 250 °C in rev-vdW-DF2. Only bare C atoms and chains become graphite, so any other fragments can jam the face, and delay that by over 100 K."}, {"member": "Ru(EtCp)2", "note": "No temperature can be given in rev-vdW-DF2, r²SCAN+rVV10, optB88-vdW and RPBE. The precursor's carbon has no sink in the model's main runs, so any that stays shuts the face, and limits the growth by assumption. A lack of deposition by the precursor alone, or a window's upper end, is therefore no sign that it's stable. In the other limit, if its carbon can also become graphite with no barrier, which may be too easy, the precursor alone first goes on depositing at 250 °C in rev-vdW-DF2. Only bare C atoms and chains become graphite, so any other fragments can jam the face, and delay that by over 100 K."}, {"member": "Ru(Me-amd)2(CO)2", "note": "No temperature can be given in rev-vdW-DF2, r²SCAN+rVV10, optB88-vdW and RPBE. As the precursor lands, a ligand already lets go of much of its hold on the metal, so its binding includes that, and its first barriers aren't those of the whole molecule. Whether a search finds such a form is partly chance, and can make similar precursors' binding differ by over 2 eV. The precursor's carbon has no sink in the model's main runs, so any that stays shuts the face, and limits the growth by assumption. A lack of deposition by the precursor alone, or a window's upper end, is therefore no sign that it's stable. Only bare C atoms and chains become graphite, so any other fragments can jam the face, and delay that by over 100 K."}, {"member": "Ru(MeCp)2", "note": "No temperature can be given in rev-vdW-DF2, r²SCAN+rVV10, optB88-vdW and RPBE. The precursor's carbon has no sink in the model's main runs, so any that stays shuts the face, and limits the growth by assumption. A lack of deposition by the precursor alone, or a window's upper end, is therefore no sign that it's stable. In the other limit, if its carbon can also become graphite with no barrier, which may be too easy, the precursor alone first goes on depositing at 375 °C in rev-vdW-DF2. Only bare C atoms and chains become graphite, so any other fragments can jam the face, and delay that by over 100 K."}, {"member": "Ru(PF3)5", "note": "None up to 923 K in rev-vdW-DF2 and RPBE.", "r²SCAN+rVV10": 748.0, "optB88-vdW": 648.0}, {"member": "Ru(PhEt)(chd)", "note": "No temperature can be given in rev-vdW-DF2, r²SCAN+rVV10 and RPBE. The precursor's carbon has no sink in the model's main runs, so any that stays shuts the face, and limits the growth by assumption. A lack of deposition by the precursor alone, or a window's upper end, is therefore no sign that it's stable. In the other limit, if its carbon can also become graphite with no barrier, which may be too easy, the precursor alone first goes on depositing at 225 °C in rev-vdW-DF2. Only bare C atoms and chains become graphite, so any other fragments can jam the face, and delay that by over 100 K.", "optB88-vdW": 773.0}, {"member": "Ru(acac)2(CO)2", "note": "No temperature can be given in rev-vdW-DF2, r²SCAN+rVV10, optB88-vdW and RPBE. The precursor's carbon has no sink in the model's main runs, so any that stays shuts the face, and limits the growth by assumption. A lack of deposition by the precursor alone, or a window's upper end, is therefore no sign that it's stable. Only bare C atoms and chains become graphite, so any other fragments can jam the face, and delay that by over 100 K."}, {"member": "Ru(acac)3", "note": "No temperature can be given in rev-vdW-DF2, r²SCAN+rVV10, optB88-vdW and RPBE. The precursor's carbon has no sink in the model's main runs, so any that stays shuts the face, and limits the growth by assumption. A lack of deposition by the precursor alone, or a window's upper end, is therefore no sign that it's stable. Only bare C atoms and chains become graphite, so any other fragments can jam the face, and delay that by over 100 K."}, {"member": "Ru(chd)(CO)3", "note": "The precursor's carbon has no sink in the model's main runs, so any that stays shuts the face, and limits the growth by assumption. A lack of deposition by the precursor alone, or a window's upper end, is therefore no sign that it's stable. In the other limit, if its carbon can also become graphite with no barrier, which may be too easy, the precursor alone first goes on depositing at 100 °C in rev-vdW-DF2. Only bare C atoms and chains become graphite, so any other fragments can jam the face, and delay that by over 100 K.", "optB88-vdW": 348.0}, {"member": "Ru(cod)(CO)3", "note": "No temperature can be given in rev-vdW-DF2, r²SCAN+rVV10 and RPBE. The precursor's carbon has no sink in the model's main runs, so any that stays shuts the face, and limits the growth by assumption. A lack of deposition by the precursor alone, or a window's upper end, is therefore no sign that it's stable. In the other limit, if its carbon can also become graphite with no barrier, which may be too easy, the precursor alone first goes on depositing at 325 °C in rev-vdW-DF2. Only bare C atoms and chains become graphite, so any other fragments can jam the face, and delay that by over 100 K.", "optB88-vdW": 923.0}, {"member": "Ru(cymene)(chd)", "note": "No temperature can be given in rev-vdW-DF2, r²SCAN+rVV10, optB88-vdW and RPBE. The precursor's carbon has no sink in the model's main runs, so any that stays shuts the face, and limits the growth by assumption. A lack of deposition by the precursor alone, or a window's upper end, is therefore no sign that it's stable. In the other limit, if its carbon can also become graphite with no barrier, which may be too easy, the precursor alone first goes on depositing at 250 °C in rev-vdW-DF2. Only bare C atoms and chains become graphite, so any other fragments can jam the face, and delay that by over 100 K."}, {"member": "Ru(cymene)(tmm)", "note": "No temperature can be given in rev-vdW-DF2, r²SCAN+rVV10, optB88-vdW and RPBE. The precursor's carbon has no sink in the model's main runs, so any that stays shuts the face, and limits the growth by assumption. A lack of deposition by the precursor alone, or a window's upper end, is therefore no sign that it's stable. In the other limit, if its carbon can also become graphite with no barrier, which may be too easy, the precursor alone first goes on depositing at 250 °C in rev-vdW-DF2. Only bare C atoms and chains become graphite, so any other fragments can jam the face, and delay that by over 100 K."}, {"member": "Ru(dmbd)(CO)3", "note": "No temperature can be given in RPBE. With shared crowding, 673 K. The precursor's carbon has no sink in the model's main runs, so any that stays shuts the face, and limits the growth by assumption. A lack of deposition by the precursor alone, or a window's upper end, is therefore no sign that it's stable. In the other limit, if its carbon can also become graphite with no barrier, which may be too easy, the precursor alone first goes on depositing at 275 °C in rev-vdW-DF2. Only bare C atoms and chains become graphite, so any other fragments can jam the face, and delay that by over 100 K.", "rev-vdW-DF2": 698.0, "r²SCAN+rVV10": 723.0, "optB88-vdW": 673.0}, {"member": "Ru(dmpd)2", "note": "No temperature can be given in rev-vdW-DF2, r²SCAN+rVV10, optB88-vdW and RPBE. The precursor's carbon has no sink in the model's main runs, so any that stays shuts the face, and limits the growth by assumption. A lack of deposition by the precursor alone, or a window's upper end, is therefore no sign that it's stable. Only bare C atoms and chains become graphite, so any other fragments can jam the face, and delay that by over 100 K."}, {"member": "Ru(hfac)2(CO)2", "note": "No temperature can be given in rev-vdW-DF2, r²SCAN+rVV10, optB88-vdW and RPBE. The precursor's carbon has no sink in the model's main runs, so any that stays shuts the face, and limits the growth by assumption. A lack of deposition by the precursor alone, or a window's upper end, is therefore no sign that it's stable. In the other limit, if its carbon can also become graphite with no barrier, which may be too easy, the precursor alone still stops up to 650 °C in rev-vdW-DF2. Other residues, or fragments that don't reach bare C, can still shut the face, so that is no sign of stability either."}, {"member": "Ru(tmm)(CO)3", "note": "No temperature can be given in RPBE. With shared crowding, 598 K. The precursor's carbon has no sink in the model's main runs, so any that stays shuts the face, and limits the growth by assumption. A lack of deposition by the precursor alone, or a window's upper end, is therefore no sign that it's stable. In the other limit, if its carbon can also become graphite with no barrier, which may be too easy, the precursor alone first goes on depositing at 300 °C in rev-vdW-DF2. Only bare C atoms and chains become graphite, so any other fragments can jam the face, and delay that by over 100 K.", "rev-vdW-DF2": 623.0, "r²SCAN+rVV10": 648.0, "optB88-vdW": 598.0}, {"member": "Ru3(CO)12", "note": "Perhaps lower in RPBE. The precursor's carbon has no sink in the model's main runs, so any that stays shuts the face, and limits the growth by assumption. A lack of deposition by the precursor alone, or a window's upper end, is therefore no sign that it's stable. In the other limit, if its carbon can also become graphite with no barrier, which may be too easy, the precursor alone first goes on depositing at 100 °C in rev-vdW-DF2. Only bare C atoms and chains become graphite, so any other fragments can jam the face, and delay that by over 100 K.", "r²SCAN+rVV10": 398.0, "optB88-vdW": 348.0}, {"member": "RuCp2", "note": "No temperature can be given in rev-vdW-DF2, r²SCAN+rVV10, optB88-vdW and RPBE. The precursor's carbon has no sink in the model's main runs, so any that stays shuts the face, and limits the growth by assumption. A lack of deposition by the precursor alone, or a window's upper end, is therefore no sign that it's stable. In the other limit, if its carbon can also become graphite with no barrier, which may be too easy, the precursor alone first goes on depositing at 375 °C in rev-vdW-DF2. Only bare C atoms and chains become graphite, so any other fragments can jam the face, and delay that by over 100 K."}, {"member": "RuH2(PF3)4", "note": "None up to 923 K in RPBE. Perhaps lower in rev-vdW-DF2, r²SCAN+rVV10 and optB88-vdW."}, {"member": "[RuCl2(CO)3]2", "note": "The precursor's carbon has no sink in the model's main runs, so any that stays shuts the face, and limits the growth by assumption. A lack of deposition by the precursor alone, or a window's upper end, is therefore no sign that it's stable. In the other limit, if its carbon can also become graphite with no barrier, which may be too easy, the precursor alone first goes on depositing at 300 °C in rev-vdW-DF2. Only bare C atoms and chains become graphite, so any other fragments can jam the face, and delay that by over 100 K. RuCl3 (which is assumed to be as volatile as RuI3) leaves as fast as its vapour pressure in the model allows at 425 to 475 °C in rev-vdW-DF2; 375 to 550 °C in r²SCAN+rVV10; 425 to 525 °C in optB88-vdW. That rate is an upper bound, and the pressure can be several powers of ten off, so any etching, onset or end of growth there is unsure.", "rev-vdW-DF2": 573.0, "r²SCAN+rVV10": 623.0, "optB88-vdW": 598.0, "RPBE": 623.0}]}, {"quantity": "the lowest temperature at which one dose of the precursor by itself leaves a C atom a nm² in broken ligands, in K", "methods_and_checks": ["Our own mean-field simulations of thermal ALD on one face of the film, every 25 °C from 50 to 650 °C, with rate constants from plane-wave DFT: rev-vdW-DF2's structures and vibrations, and each functional's single points. Doses are 10 Pa of the precursor for 2 s and 100 Pa of each co-reactant for 10 s. optB88-vdW is close kin to rev-vdW-DF2, and RPBE has no dispersion, which can give a molecule a false barrier to landing. The model has only the film's own surface and buries free carbon only where a quantity says so, so it can miss the decomposition that ends a real window. It assumes that by-products never return, so that an uphill cycle can run, that a dose of Si or B limits itself, and that just one layer of a compound film can react in a cycle, and mixes freely. It also assumes that H and a co-reactant's own species don't crowd the precursor's, though in DFT's layers they do. Many windows rest on that, so a note gives rev-vdW-DF2's value with shared crowding where it differs. Each cycle has its own list of steps, whose choice can change a carbon-bearing precursor's growth hundreds of times, and decide whether there is any. A full layer can jam, since a step's products need their whole size in it, which can give a false lack of growth. Growth counts as the film's where it's near its composition, the precursor doesn't go on depositing with its residues, and no one foreign solid stays favoured, with over one atom a nm² of its foreign elements on the face, through all the doses (in unlimited growth, the precursor's) of the last cycle, or of most of the last ones where they swing. One usually is after some dose, so a real film may be impure. Growth doesn't count as self-limited where a longer dose of the precursor, or of a co-reactant with Al or Zn, was found to raise the deposit steeply, to several layers. All four functionals put every checked deposition from a halide, a carbonyl or RuO4 too far uphill, by about half of its enthalpy's mean size, so a lack of growth, or etching, may be false even where they agree. This model missed our pass mark against published processes (70% of each outcome right, and temperatures within 50 K, better than guessing their median and 75% in order). So did an earlier version, whose cases guided its changes. It ran at its own doses, on flat faces, and is fitted to no case, but wasn't built blind to any. Growth counted, self-limited or not, at any temperature that the paper tried, unless one foreign solid stayed favoured. The figures are rev-vdW-DF2's. Its new cases are too few for a pass. Of 6 processes that grew the metal, it grew it in 3, but all of those are just old cases with one more dose. In 6 that grew an oxide or a nitride, it grew no metal, but nothing else either. For 7 precursors, its temperatures of decomposition were a mean 219 K from the published ones (42% of the absolute temperature; +162 K with its sign), or 120 K (23%; +40 K) if their carbon can become graphite, against 85 K for guessing their median. Many of the published ones are only upper bounds, and one is disputed. On the old cases, which are no test of the changes, it grew the metal in 19 of the 24 that did (RPBE in 4, and rev-vdW-DF2 in 2 if every adsorbate crowds every other), and wrongly in 3 of the 11 that didn't. It was off by 78 K (16%; +58 K) in 18 lowest reported temperatures of growth, against 47 K for guessing, and by 267 K (50%; +255 K) in 8 of decomposition, or 126 K (24%; +37 K) with graphite, against 86 K. Temperatures outside 50 to 650 °C count as those ends, and without graphite 9 of the 15 precursors didn't decompose below 650 °C. Most of the processes that grew the metal burn the ligands of Ru, Rh or Ir, and none confirms the model's growth from a chloride, or of a silicide or an aluminide. The model also missed our pass mark on published processes for Co, Cu, Ni, Pt, W and four nitrides, with no silicide or aluminide among them. They were listed beforehand, but the model was then changed after runs on closely related cycles, and a few weren't calculated. In rev-vdW-DF2 it grew the metal in 13 of 15 that did (7 if every adsorbate crowds every other, and 4 in RPBE), though two of those were only a Cu precursor's own decomposition. The count stayed at 13 until more of nitrogen's steps were added, which made it 14, but that came after these results had been seen, so the gain is no test. It grew the metal in just 2 of 12 more that had been set aside as poorer tests. It grew a conducting nitride in 2 of 10 that did, and only from 450 °C. Of 28 that gave an oxide, another nitride or nothing, it wrongly grew the conductor in 11 (4 with that crowding), and nothing in 14. With O₂ or O₃ as the only co-reactant, all 12 processes of Co, Cu, Ni and W really gave oxides, but it gave the metal in 7. It was off by a mean 122 K (23% of the absolute temperature; +89 K with its sign) in 11 lowest reported temperatures of growth, most of all on the nitrides, against 79 K for guessing their median. In 11 temperatures of decomposition, many only bounds and none on Cu or Ni, it was off by 264 K (51%; +264 K), or 135 K (26%; +84 K) with graphite, against 66 K. Those figures count as 650 °C the 2 that didn't grow below that, and the 7 that didn't decompose (1 with graphite)."], "members": [{"member": "Ru(C2H5)Cp(CO)2", "note": "Perhaps lower in rev-vdW-DF2, r²SCAN+rVV10, optB88-vdW and RPBE. The precursor's carbon has no sink in the model's main runs, so any that stays shuts the face, and limits the growth by assumption. A lack of deposition by the precursor alone, or a window's upper end, is therefore no sign that it's stable. In the other limit, if its carbon can also become graphite with no barrier, which may be too easy, the precursor alone first goes on depositing at 375 °C in rev-vdW-DF2. Only bare C atoms and chains become graphite, so any other fragments can jam the face, and delay that by over 100 K."}, {"member": "Ru(C6H6)(chd)", "note": "None up to 923 K in RPBE. Perhaps lower in rev-vdW-DF2, r²SCAN+rVV10 and optB88-vdW. Its outcome depends on steps whose tops weren't found. The precursor's carbon has no sink in the model's main runs, so any that stays shuts the face, and limits the growth by assumption. A lack of deposition by the precursor alone, or a window's upper end, is therefore no sign that it's stable. In the other limit, if its carbon can also become graphite with no barrier, which may be too easy, the precursor alone first goes on depositing at 50 °C in rev-vdW-DF2. Only bare C atoms and chains become graphite, so any other fragments can jam the face, and delay that by over 100 K."}, {"member": "Ru(C6H6)(tmm)", "note": "None up to 923 K in RPBE. Perhaps lower in rev-vdW-DF2, r²SCAN+rVV10 and optB88-vdW. The precursor's carbon has no sink in the model's main runs, so any that stays shuts the face, and limits the growth by assumption. A lack of deposition by the precursor alone, or a window's upper end, is therefore no sign that it's stable. In the other limit, if its carbon can also become graphite with no barrier, which may be too easy, the precursor alone first goes on depositing at 275 °C in rev-vdW-DF2. Only bare C atoms and chains become graphite, so any other fragments can jam the face, and delay that by over 100 K."}, {"member": "Ru(CH2CHCH2)2(cod)", "note": "None up to 923 K in RPBE. Perhaps lower in rev-vdW-DF2, r²SCAN+rVV10 and optB88-vdW. The precursor's carbon has no sink in the model's main runs, so any that stays shuts the face, and limits the growth by assumption. A lack of deposition by the precursor alone, or a window's upper end, is therefore no sign that it's stable. In the other limit, if its carbon can also become graphite with no barrier, which may be too easy, the precursor alone first goes on depositing at 350 °C in rev-vdW-DF2. Only bare C atoms and chains become graphite, so any other fragments can jam the face, and delay that by over 100 K."}, {"member": "Ru(CH2CHCHCH2)(CO)3", "note": "Perhaps lower in rev-vdW-DF2, r²SCAN+rVV10, optB88-vdW and RPBE. As the precursor lands, a ligand already lets go of much of its hold on the metal, so its binding includes that, and its first barriers aren't those of the whole molecule. Whether a search finds such a form is partly chance, and can make similar precursors' binding differ by over 2 eV. The precursor's carbon has no sink in the model's main runs, so any that stays shuts the face, and limits the growth by assumption. A lack of deposition by the precursor alone, or a window's upper end, is therefore no sign that it's stable. In the other limit, if its carbon can also become graphite with no barrier, which may be too easy, the precursor alone first goes on depositing at 250 °C in rev-vdW-DF2. Only bare C atoms and chains become graphite, so any other fragments can jam the face, and delay that by over 100 K."}, {"member": "Ru(CH2CHCHCH2)(PhEt)", "note": "Perhaps lower in rev-vdW-DF2, r²SCAN+rVV10, optB88-vdW and RPBE. As the precursor lands, a ligand already lets go of much of its hold on the metal, so its binding includes that, and its first barriers aren't those of the whole molecule. Whether a search finds such a form is partly chance, and can make similar precursors' binding differ by over 2 eV. The precursor's carbon has no sink in the model's main runs, so any that stays shuts the face, and limits the growth by assumption. A lack of deposition by the precursor alone, or a window's upper end, is therefore no sign that it's stable. Only bare C atoms and chains become graphite, so any other fragments can jam the face, and delay that by over 100 K."}, {"member": "Ru(CH3)Cp(CO)2", "note": "Perhaps lower in rev-vdW-DF2, r²SCAN+rVV10, optB88-vdW and RPBE. The precursor's carbon has no sink in the model's main runs, so any that stays shuts the face, and limits the growth by assumption. A lack of deposition by the precursor alone, or a window's upper end, is therefore no sign that it's stable. In the other limit, if its carbon can also become graphite with no barrier, which may be too easy, the precursor alone first goes on depositing at 400 °C in rev-vdW-DF2. Only bare C atoms and chains become graphite, so any other fragments can jam the face, and delay that by over 100 K."}, {"member": "Ru(CO)5", "note": "None up to 923 K in RPBE. The precursor's carbon has no sink in the model's main runs, so any that stays shuts the face, and limits the growth by assumption. A lack of deposition by the precursor alone, or a window's upper end, is therefore no sign that it's stable. In the other limit, if its carbon can also become graphite with no barrier, which may be too easy, the precursor alone first goes on depositing at 75 °C in rev-vdW-DF2. Only bare C atoms and chains become graphite, so any other fragments can jam the face, and delay that by over 100 K.", "rev-vdW-DF2": 848.0, "r²SCAN+rVV10": 898.0, "optB88-vdW": 848.0}, {"member": "Ru(EtCp)(dmpd)", "note": "None up to 923 K in RPBE. Perhaps lower in rev-vdW-DF2, r²SCAN+rVV10 and optB88-vdW. The precursor's carbon has no sink in the model's main runs, so any that stays shuts the face, and limits the growth by assumption. A lack of deposition by the precursor alone, or a window's upper end, is therefore no sign that it's stable. In the other limit, if its carbon can also become graphite with no barrier, which may be too easy, the precursor alone first goes on depositing at 250 °C in rev-vdW-DF2. Only bare C atoms and chains become graphite, so any other fragments can jam the face, and delay that by over 100 K."}, {"member": "Ru(EtCp)2", "note": "None up to 923 K in RPBE. Perhaps lower in rev-vdW-DF2, r²SCAN+rVV10 and optB88-vdW. The precursor's carbon has no sink in the model's main runs, so any that stays shuts the face, and limits the growth by assumption. A lack of deposition by the precursor alone, or a window's upper end, is therefore no sign that it's stable. In the other limit, if its carbon can also become graphite with no barrier, which may be too easy, the precursor alone first goes on depositing at 250 °C in rev-vdW-DF2. Only bare C atoms and chains become graphite, so any other fragments can jam the face, and delay that by over 100 K."}, {"member": "Ru(Me-amd)2(CO)2", "note": "Perhaps lower in rev-vdW-DF2, r²SCAN+rVV10, optB88-vdW and RPBE. As the precursor lands, a ligand already lets go of much of its hold on the metal, so its binding includes that, and its first barriers aren't those of the whole molecule. Whether a search finds such a form is partly chance, and can make similar precursors' binding differ by over 2 eV. The precursor's carbon has no sink in the model's main runs, so any that stays shuts the face, and limits the growth by assumption. A lack of deposition by the precursor alone, or a window's upper end, is therefore no sign that it's stable. Only bare C atoms and chains become graphite, so any other fragments can jam the face, and delay that by over 100 K."}, {"member": "Ru(MeCp)2", "note": "None up to 923 K in RPBE. Perhaps lower in rev-vdW-DF2, r²SCAN+rVV10 and optB88-vdW. The precursor's carbon has no sink in the model's main runs, so any that stays shuts the face, and limits the growth by assumption. A lack of deposition by the precursor alone, or a window's upper end, is therefore no sign that it's stable. In the other limit, if its carbon can also become graphite with no barrier, which may be too easy, the precursor alone first goes on depositing at 375 °C in rev-vdW-DF2. Only bare C atoms and chains become graphite, so any other fragments can jam the face, and delay that by over 100 K."}, {"member": "Ru(PhEt)(chd)", "note": "None up to 923 K in RPBE. Perhaps lower in rev-vdW-DF2, r²SCAN+rVV10 and optB88-vdW. The precursor's carbon has no sink in the model's main runs, so any that stays shuts the face, and limits the growth by assumption. A lack of deposition by the precursor alone, or a window's upper end, is therefore no sign that it's stable. In the other limit, if its carbon can also become graphite with no barrier, which may be too easy, the precursor alone first goes on depositing at 225 °C in rev-vdW-DF2. Only bare C atoms and chains become graphite, so any other fragments can jam the face, and delay that by over 100 K."}, {"member": "Ru(acac)2(CO)2", "note": "None up to 923 K in RPBE. Perhaps lower in rev-vdW-DF2, r²SCAN+rVV10 and optB88-vdW. The precursor's carbon has no sink in the model's main runs, so any that stays shuts the face, and limits the growth by assumption. A lack of deposition by the precursor alone, or a window's upper end, is therefore no sign that it's stable. Only bare C atoms and chains become graphite, so any other fragments can jam the face, and delay that by over 100 K."}, {"member": "Ru(acac)3", "note": "None up to 923 K in RPBE. Perhaps lower in rev-vdW-DF2, r²SCAN+rVV10 and optB88-vdW. The precursor's carbon has no sink in the model's main runs, so any that stays shuts the face, and limits the growth by assumption. A lack of deposition by the precursor alone, or a window's upper end, is therefore no sign that it's stable. Only bare C atoms and chains become graphite, so any other fragments can jam the face, and delay that by over 100 K."}, {"member": "Ru(chd)(CO)3", "note": "With shared crowding, 623 K. The precursor's carbon has no sink in the model's main runs, so any that stays shuts the face, and limits the growth by assumption. A lack of deposition by the precursor alone, or a window's upper end, is therefore no sign that it's stable. In the other limit, if its carbon can also become graphite with no barrier, which may be too easy, the precursor alone first goes on depositing at 100 °C in rev-vdW-DF2. Only bare C atoms and chains become graphite, so any other fragments can jam the face, and delay that by over 100 K.", "rev-vdW-DF2": 598.0, "r²SCAN+rVV10": 623.0, "optB88-vdW": 573.0}, {"member": "Ru(cod)(CO)3", "note": "Perhaps lower in rev-vdW-DF2, r²SCAN+rVV10, optB88-vdW and RPBE. The precursor's carbon has no sink in the model's main runs, so any that stays shuts the face, and limits the growth by assumption. A lack of deposition by the precursor alone, or a window's upper end, is therefore no sign that it's stable. In the other limit, if its carbon can also become graphite with no barrier, which may be too easy, the precursor alone first goes on depositing at 325 °C in rev-vdW-DF2. Only bare C atoms and chains become graphite, so any other fragments can jam the face, and delay that by over 100 K."}, {"member": "Ru(cymene)(chd)", "note": "None up to 923 K in RPBE. Perhaps lower in rev-vdW-DF2, r²SCAN+rVV10 and optB88-vdW. The precursor's carbon has no sink in the model's main runs, so any that stays shuts the face, and limits the growth by assumption. A lack of deposition by the precursor alone, or a window's upper end, is therefore no sign that it's stable. In the other limit, if its carbon can also become graphite with no barrier, which may be too easy, the precursor alone first goes on depositing at 250 °C in rev-vdW-DF2. Only bare C atoms and chains become graphite, so any other fragments can jam the face, and delay that by over 100 K."}, {"member": "Ru(cymene)(tmm)", "note": "None up to 923 K in RPBE. Perhaps lower in rev-vdW-DF2, r²SCAN+rVV10 and optB88-vdW. The precursor's carbon has no sink in the model's main runs, so any that stays shuts the face, and limits the growth by assumption. A lack of deposition by the precursor alone, or a window's upper end, is therefore no sign that it's stable. In the other limit, if its carbon can also become graphite with no barrier, which may be too easy, the precursor alone first goes on depositing at 250 °C in rev-vdW-DF2. Only bare C atoms and chains become graphite, so any other fragments can jam the face, and delay that by over 100 K."}, {"member": "Ru(dmbd)(CO)3", "note": "Perhaps lower in rev-vdW-DF2, r²SCAN+rVV10, optB88-vdW and RPBE. The precursor's carbon has no sink in the model's main runs, so any that stays shuts the face, and limits the growth by assumption. A lack of deposition by the precursor alone, or a window's upper end, is therefore no sign that it's stable. In the other limit, if its carbon can also become graphite with no barrier, which may be too easy, the precursor alone first goes on depositing at 275 °C in rev-vdW-DF2. Only bare C atoms and chains become graphite, so any other fragments can jam the face, and delay that by over 100 K."}, {"member": "Ru(dmpd)2", "note": "None up to 923 K in RPBE. Perhaps lower in rev-vdW-DF2, r²SCAN+rVV10 and optB88-vdW. The precursor's carbon has no sink in the model's main runs, so any that stays shuts the face, and limits the growth by assumption. A lack of deposition by the precursor alone, or a window's upper end, is therefore no sign that it's stable. Only bare C atoms and chains become graphite, so any other fragments can jam the face, and delay that by over 100 K."}, {"member": "Ru(hfac)2(CO)2", "note": "None up to 923 K in RPBE. Perhaps lower in optB88-vdW. The precursor's carbon has no sink in the model's main runs, so any that stays shuts the face, and limits the growth by assumption. A lack of deposition by the precursor alone, or a window's upper end, is therefore no sign that it's stable. In the other limit, if its carbon can also become graphite with no barrier, which may be too easy, the precursor alone still stops up to 650 °C in rev-vdW-DF2. Other residues, or fragments that don't reach bare C, can still shut the face, so that is no sign of stability either.", "rev-vdW-DF2": 348.0}, {"member": "Ru(tmm)(CO)3", "note": "Perhaps lower in rev-vdW-DF2, r²SCAN+rVV10, optB88-vdW and RPBE. The precursor's carbon has no sink in the model's main runs, so any that stays shuts the face, and limits the growth by assumption. A lack of deposition by the precursor alone, or a window's upper end, is therefore no sign that it's stable. In the other limit, if its carbon can also become graphite with no barrier, which may be too easy, the precursor alone first goes on depositing at 300 °C in rev-vdW-DF2. Only bare C atoms and chains become graphite, so any other fragments can jam the face, and delay that by over 100 K."}, {"member": "Ru3(CO)12", "note": "None up to 923 K in RPBE. The precursor's carbon has no sink in the model's main runs, so any that stays shuts the face, and limits the growth by assumption. A lack of deposition by the precursor alone, or a window's upper end, is therefore no sign that it's stable. In the other limit, if its carbon can also become graphite with no barrier, which may be too easy, the precursor alone first goes on depositing at 100 °C in rev-vdW-DF2. Only bare C atoms and chains become graphite, so any other fragments can jam the face, and delay that by over 100 K.", "rev-vdW-DF2": 848.0, "r²SCAN+rVV10": 898.0, "optB88-vdW": 848.0}, {"member": "RuCp2", "note": "None up to 923 K in RPBE. Perhaps lower in rev-vdW-DF2, r²SCAN+rVV10 and optB88-vdW. The precursor's carbon has no sink in the model's main runs, so any that stays shuts the face, and limits the growth by assumption. A lack of deposition by the precursor alone, or a window's upper end, is therefore no sign that it's stable. In the other limit, if its carbon can also become graphite with no barrier, which may be too easy, the precursor alone first goes on depositing at 375 °C in rev-vdW-DF2. Only bare C atoms and chains become graphite, so any other fragments can jam the face, and delay that by over 100 K."}, {"member": "[RuCl2(CO)3]2", "note": "None up to 923 K in rev-vdW-DF2, r²SCAN+rVV10, optB88-vdW and RPBE. The precursor's carbon has no sink in the model's main runs, so any that stays shuts the face, and limits the growth by assumption. A lack of deposition by the precursor alone, or a window's upper end, is therefore no sign that it's stable. In the other limit, if its carbon can also become graphite with no barrier, which may be too easy, the precursor alone first goes on depositing at 300 °C in rev-vdW-DF2. Only bare C atoms and chains become graphite, so any other fragments can jam the face, and delay that by over 100 K. RuCl3 (which is assumed to be as volatile as RuI3) leaves as fast as its vapour pressure in the model allows at 425 to 475 °C in rev-vdW-DF2; 375 to 550 °C in r²SCAN+rVV10; 425 to 525 °C in optB88-vdW. That rate is an upper bound, and the pressure can be several powers of ten off, so any etching, onset or end of growth there is unsure."}]}, {"quantity": "the lowest temperature at which the precursor by itself goes on depositing if its carbon can also become graphite with no barrier, in K", "methods_and_checks": ["Our own mean-field simulations of thermal ALD on one face of the film, every 25 °C from 50 to 650 °C, with rate constants from plane-wave DFT: rev-vdW-DF2's structures and vibrations, and each functional's single points. Doses are 10 Pa of the precursor for 2 s and 100 Pa of each co-reactant for 10 s. optB88-vdW is close kin to rev-vdW-DF2, and RPBE has no dispersion, which can give a molecule a false barrier to landing. The model has only the film's own surface and buries free carbon only where a quantity says so, so it can miss the decomposition that ends a real window. It assumes that by-products never return, so that an uphill cycle can run, that a dose of Si or B limits itself, and that just one layer of a compound film can react in a cycle, and mixes freely. It also assumes that H and a co-reactant's own species don't crowd the precursor's, though in DFT's layers they do. Many windows rest on that, so a note gives rev-vdW-DF2's value with shared crowding where it differs. Each cycle has its own list of steps, whose choice can change a carbon-bearing precursor's growth hundreds of times, and decide whether there is any. A full layer can jam, since a step's products need their whole size in it, which can give a false lack of growth. Growth counts as the film's where it's near its composition, the precursor doesn't go on depositing with its residues, and no one foreign solid stays favoured, with over one atom a nm² of its foreign elements on the face, through all the doses (in unlimited growth, the precursor's) of the last cycle, or of most of the last ones where they swing. One usually is after some dose, so a real film may be impure. Growth doesn't count as self-limited where a longer dose of the precursor, or of a co-reactant with Al or Zn, was found to raise the deposit steeply, to several layers. All four functionals put every checked deposition from a halide, a carbonyl or RuO4 too far uphill, by about half of its enthalpy's mean size, so a lack of growth, or etching, may be false even where they agree. This model missed our pass mark against published processes (70% of each outcome right, and temperatures within 50 K, better than guessing their median and 75% in order). So did an earlier version, whose cases guided its changes. It ran at its own doses, on flat faces, and is fitted to no case, but wasn't built blind to any. Growth counted, self-limited or not, at any temperature that the paper tried, unless one foreign solid stayed favoured. The figures are rev-vdW-DF2's. Its new cases are too few for a pass. Of 6 processes that grew the metal, it grew it in 3, but all of those are just old cases with one more dose. In 6 that grew an oxide or a nitride, it grew no metal, but nothing else either. For 7 precursors, its temperatures of decomposition were a mean 219 K from the published ones (42% of the absolute temperature; +162 K with its sign), or 120 K (23%; +40 K) if their carbon can become graphite, against 85 K for guessing their median. Many of the published ones are only upper bounds, and one is disputed. On the old cases, which are no test of the changes, it grew the metal in 19 of the 24 that did (RPBE in 4, and rev-vdW-DF2 in 2 if every adsorbate crowds every other), and wrongly in 3 of the 11 that didn't. It was off by 78 K (16%; +58 K) in 18 lowest reported temperatures of growth, against 47 K for guessing, and by 267 K (50%; +255 K) in 8 of decomposition, or 126 K (24%; +37 K) with graphite, against 86 K. Temperatures outside 50 to 650 °C count as those ends, and without graphite 9 of the 15 precursors didn't decompose below 650 °C. Most of the processes that grew the metal burn the ligands of Ru, Rh or Ir, and none confirms the model's growth from a chloride, or of a silicide or an aluminide. The model also missed our pass mark on published processes for Co, Cu, Ni, Pt, W and four nitrides, with no silicide or aluminide among them. They were listed beforehand, but the model was then changed after runs on closely related cycles, and a few weren't calculated. In rev-vdW-DF2 it grew the metal in 13 of 15 that did (7 if every adsorbate crowds every other, and 4 in RPBE), though two of those were only a Cu precursor's own decomposition. The count stayed at 13 until more of nitrogen's steps were added, which made it 14, but that came after these results had been seen, so the gain is no test. It grew the metal in just 2 of 12 more that had been set aside as poorer tests. It grew a conducting nitride in 2 of 10 that did, and only from 450 °C. Of 28 that gave an oxide, another nitride or nothing, it wrongly grew the conductor in 11 (4 with that crowding), and nothing in 14. With O₂ or O₃ as the only co-reactant, all 12 processes of Co, Cu, Ni and W really gave oxides, but it gave the metal in 7. It was off by a mean 122 K (23% of the absolute temperature; +89 K with its sign) in 11 lowest reported temperatures of growth, most of all on the nitrides, against 79 K for guessing their median. In 11 temperatures of decomposition, many only bounds and none on Cu or Ni, it was off by 264 K (51%; +264 K), or 135 K (26%; +84 K) with graphite, against 66 K. Those figures count as 650 °C the 2 that didn't grow below that, and the 7 that didn't decompose (1 with graphite)."], "members": [{"member": "Ru(C2H5)Cp(CO)2", "note": "With shared crowding, 623 K. The precursor's carbon has no sink in the model's main runs, so any that stays shuts the face, and limits the growth by assumption. A lack of deposition by the precursor alone, or a window's upper end, is therefore no sign that it's stable. In the other limit, if its carbon can also become graphite with no barrier, which may be too easy, the precursor alone first goes on depositing at 375 °C in rev-vdW-DF2. Only bare C atoms and chains become graphite, so any other fragments can jam the face, and delay that by over 100 K.", "rev-vdW-DF2": 648.0, "r²SCAN+rVV10": 673.0, "optB88-vdW": 623.0, "RPBE": 573.0}, {"member": "Ru(C6H6)(chd)", "note": "No temperature can be given in RPBE. Perhaps lower in rev-vdW-DF2, r²SCAN+rVV10 and optB88-vdW. Its outcome depends on steps whose tops weren't found. The precursor's carbon has no sink in the model's main runs, so any that stays shuts the face, and limits the growth by assumption. A lack of deposition by the precursor alone, or a window's upper end, is therefore no sign that it's stable. In the other limit, if its carbon can also become graphite with no barrier, which may be too easy, the precursor alone first goes on depositing at 50 °C in rev-vdW-DF2. Only bare C atoms and chains become graphite, so any other fragments can jam the face, and delay that by over 100 K."}, {"member": "Ru(C6H6)(tmm)", "note": "No temperature can be given in RPBE. The precursor's carbon has no sink in the model's main runs, so any that stays shuts the face, and limits the growth by assumption. A lack of deposition by the precursor alone, or a window's upper end, is therefore no sign that it's stable. In the other limit, if its carbon can also become graphite with no barrier, which may be too easy, the precursor alone first goes on depositing at 275 °C in rev-vdW-DF2. Only bare C atoms and chains become graphite, so any other fragments can jam the face, and delay that by over 100 K.", "rev-vdW-DF2": 548.0, "r²SCAN+rVV10": 523.0, "optB88-vdW": 548.0}, {"member": "Ru(CH2CHCH2)2(cod)", "note": "No temperature can be given in RPBE. The precursor's carbon has no sink in the model's main runs, so any that stays shuts the face, and limits the growth by assumption. A lack of deposition by the precursor alone, or a window's upper end, is therefore no sign that it's stable. In the other limit, if its carbon can also become graphite with no barrier, which may be too easy, the precursor alone first goes on depositing at 350 °C in rev-vdW-DF2. Only bare C atoms and chains become graphite, so any other fragments can jam the face, and delay that by over 100 K.", "rev-vdW-DF2": 623.0, "r²SCAN+rVV10": 648.0, "optB88-vdW": 598.0}, {"member": "Ru(CH2CHCHCH2)(CO)3", "note": "As the precursor lands, a ligand already lets go of much of its hold on the metal, so its binding includes that, and its first barriers aren't those of the whole molecule. Whether a search finds such a form is partly chance, and can make similar precursors' binding differ by over 2 eV. The precursor's carbon has no sink in the model's main runs, so any that stays shuts the face, and limits the growth by assumption. A lack of deposition by the precursor alone, or a window's upper end, is therefore no sign that it's stable. In the other limit, if its carbon can also become graphite with no barrier, which may be too easy, the precursor alone first goes on depositing at 250 °C in rev-vdW-DF2. Only bare C atoms and chains become graphite, so any other fragments can jam the face, and delay that by over 100 K.", "rev-vdW-DF2": 523.0, "r²SCAN+rVV10": 523.0, "optB88-vdW": 523.0}, {"member": "Ru(CH2CHCHCH2)(PhEt)", "note": "As the precursor lands, a ligand already lets go of much of its hold on the metal, so its binding includes that, and its first barriers aren't those of the whole molecule. Whether a search finds such a form is partly chance, and can make similar precursors' binding differ by over 2 eV. The precursor's carbon has no sink in the model's main runs, so any that stays shuts the face, and limits the growth by assumption. A lack of deposition by the precursor alone, or a window's upper end, is therefore no sign that it's stable. Only bare C atoms and chains become graphite, so any other fragments can jam the face, and delay that by over 100 K.", "rev-vdW-DF2": 473.0, "r²SCAN+rVV10": 498.0, "optB88-vdW": 523.0}, {"member": "Ru(CH3)Cp(CO)2", "note": "With shared crowding, 648 K. The precursor's carbon has no sink in the model's main runs, so any that stays shuts the face, and limits the growth by assumption. A lack of deposition by the precursor alone, or a window's upper end, is therefore no sign that it's stable. In the other limit, if its carbon can also become graphite with no barrier, which may be too easy, the precursor alone first goes on depositing at 400 °C in rev-vdW-DF2. Only bare C atoms and chains become graphite, so any other fragments can jam the face, and delay that by over 100 K.", "rev-vdW-DF2": 673.0, "r²SCAN+rVV10": 723.0, "optB88-vdW": 673.0, "RPBE": 573.0}, {"member": "Ru(CO)5", "note": "Perhaps lower in optB88-vdW and RPBE. The precursor's carbon has no sink in the model's main runs, so any that stays shuts the face, and limits the growth by assumption. A lack of deposition by the precursor alone, or a window's upper end, is therefore no sign that it's stable. In the other limit, if its carbon can also become graphite with no barrier, which may be too easy, the precursor alone first goes on depositing at 75 °C in rev-vdW-DF2. Only bare C atoms and chains become graphite, so any other fragments can jam the face, and delay that by over 100 K.", "rev-vdW-DF2": 348.0, "r²SCAN+rVV10": 398.0}, {"member": "Ru(EtCp)(dmpd)", "note": "No temperature can be given in RPBE. The precursor's carbon has no sink in the model's main runs, so any that stays shuts the face, and limits the growth by assumption. A lack of deposition by the precursor alone, or a window's upper end, is therefore no sign that it's stable. In the other limit, if its carbon can also become graphite with no barrier, which may be too easy, the precursor alone first goes on depositing at 250 °C in rev-vdW-DF2. Only bare C atoms and chains become graphite, so any other fragments can jam the face, and delay that by over 100 K.", "rev-vdW-DF2": 523.0, "r²SCAN+rVV10": 548.0, "optB88-vdW": 523.0}, {"member": "Ru(EtCp)2", "note": "No temperature can be given in RPBE. With shared crowding, 548 K. The precursor's carbon has no sink in the model's main runs, so any that stays shuts the face, and limits the growth by assumption. A lack of deposition by the precursor alone, or a window's upper end, is therefore no sign that it's stable. In the other limit, if its carbon can also become graphite with no barrier, which may be too easy, the precursor alone first goes on depositing at 250 °C in rev-vdW-DF2. Only bare C atoms and chains become graphite, so any other fragments can jam the face, and delay that by over 100 K.", "rev-vdW-DF2": 523.0, "r²SCAN+rVV10": 523.0, "optB88-vdW": 523.0}, {"member": "Ru(Me-amd)2(CO)2", "note": "No temperature can be given in RPBE. As the precursor lands, a ligand already lets go of much of its hold on the metal, so its binding includes that, and its first barriers aren't those of the whole molecule. Whether a search finds such a form is partly chance, and can make similar precursors' binding differ by over 2 eV. The precursor's carbon has no sink in the model's main runs, so any that stays shuts the face, and limits the growth by assumption. A lack of deposition by the precursor alone, or a window's upper end, is therefore no sign that it's stable. Only bare C atoms and chains become graphite, so any other fragments can jam the face, and delay that by over 100 K.", "r²SCAN+rVV10": 473.0}, {"member": "Ru(MeCp)2", "note": "No temperature can be given in RPBE. The precursor's carbon has no sink in the model's main runs, so any that stays shuts the face, and limits the growth by assumption. A lack of deposition by the precursor alone, or a window's upper end, is therefore no sign that it's stable. In the other limit, if its carbon can also become graphite with no barrier, which may be too easy, the precursor alone first goes on depositing at 375 °C in rev-vdW-DF2. Only bare C atoms and chains become graphite, so any other fragments can jam the face, and delay that by over 100 K.", "rev-vdW-DF2": 648.0, "r²SCAN+rVV10": 698.0, "optB88-vdW": 648.0}, {"member": "Ru(PhEt)(chd)", "note": "No temperature can be given in RPBE. With shared crowding, 523 K. The precursor's carbon has no sink in the model's main runs, so any that stays shuts the face, and limits the growth by assumption. A lack of deposition by the precursor alone, or a window's upper end, is therefore no sign that it's stable. In the other limit, if its carbon can also become graphite with no barrier, which may be too easy, the precursor alone first goes on depositing at 225 °C in rev-vdW-DF2. Only bare C atoms and chains become graphite, so any other fragments can jam the face, and delay that by over 100 K.", "rev-vdW-DF2": 498.0, "r²SCAN+rVV10": 548.0, "optB88-vdW": 498.0}, {"member": "Ru(acac)2(CO)2", "note": "No temperature can be given in RPBE. The precursor's carbon has no sink in the model's main runs, so any that stays shuts the face, and limits the growth by assumption. A lack of deposition by the precursor alone, or a window's upper end, is therefore no sign that it's stable. Only bare C atoms and chains become graphite, so any other fragments can jam the face, and delay that by over 100 K.", "r²SCAN+rVV10": 473.0, "optB88-vdW": 423.0}, {"member": "Ru(acac)3", "note": "No temperature can be given in RPBE. The precursor's carbon has no sink in the model's main runs, so any that stays shuts the face, and limits the growth by assumption. A lack of deposition by the precursor alone, or a window's upper end, is therefore no sign that it's stable. Only bare C atoms and chains become graphite, so any other fragments can jam the face, and delay that by over 100 K.", "r²SCAN+rVV10": 498.0}, {"member": "Ru(chd)(CO)3", "note": "The precursor's carbon has no sink in the model's main runs, so any that stays shuts the face, and limits the growth by assumption. A lack of deposition by the precursor alone, or a window's upper end, is therefore no sign that it's stable. In the other limit, if its carbon can also become graphite with no barrier, which may be too easy, the precursor alone first goes on depositing at 100 °C in rev-vdW-DF2. Only bare C atoms and chains become graphite, so any other fragments can jam the face, and delay that by over 100 K.", "optB88-vdW": 348.0}, {"member": "Ru(cod)(CO)3", "note": "The precursor's carbon has no sink in the model's main runs, so any that stays shuts the face, and limits the growth by assumption. A lack of deposition by the precursor alone, or a window's upper end, is therefore no sign that it's stable. In the other limit, if its carbon can also become graphite with no barrier, which may be too easy, the precursor alone first goes on depositing at 325 °C in rev-vdW-DF2. Only bare C atoms and chains become graphite, so any other fragments can jam the face, and delay that by over 100 K.", "rev-vdW-DF2": 598.0, "r²SCAN+rVV10": 623.0, "optB88-vdW": 673.0, "RPBE": 698.0}, {"member": "Ru(cymene)(chd)", "note": "No temperature can be given in RPBE. The precursor's carbon has no sink in the model's main runs, so any that stays shuts the face, and limits the growth by assumption. A lack of deposition by the precursor alone, or a window's upper end, is therefore no sign that it's stable. In the other limit, if its carbon can also become graphite with no barrier, which may be too easy, the precursor alone first goes on depositing at 250 °C in rev-vdW-DF2. Only bare C atoms and chains become graphite, so any other fragments can jam the face, and delay that by over 100 K.", "rev-vdW-DF2": 523.0, "r²SCAN+rVV10": 573.0, "optB88-vdW": 498.0}, {"member": "Ru(cymene)(tmm)", "note": "No temperature can be given in RPBE. The precursor's carbon has no sink in the model's main runs, so any that stays shuts the face, and limits the growth by assumption. A lack of deposition by the precursor alone, or a window's upper end, is therefore no sign that it's stable. In the other limit, if its carbon can also become graphite with no barrier, which may be too easy, the precursor alone first goes on depositing at 250 °C in rev-vdW-DF2. Only bare C atoms and chains become graphite, so any other fragments can jam the face, and delay that by over 100 K.", "rev-vdW-DF2": 523.0, "r²SCAN+rVV10": 573.0, "optB88-vdW": 523.0}, {"member": "Ru(dmbd)(CO)3", "note": "With shared crowding, 573 K. The precursor's carbon has no sink in the model's main runs, so any that stays shuts the face, and limits the growth by assumption. A lack of deposition by the precursor alone, or a window's upper end, is therefore no sign that it's stable. In the other limit, if its carbon can also become graphite with no barrier, which may be too easy, the precursor alone first goes on depositing at 275 °C in rev-vdW-DF2. Only bare C atoms and chains become graphite, so any other fragments can jam the face, and delay that by over 100 K.", "rev-vdW-DF2": 548.0, "r²SCAN+rVV10": 548.0, "optB88-vdW": 548.0, "RPBE": 473.0}, {"member": "Ru(dmpd)2", "note": "No temperature can be given in RPBE. The precursor's carbon has no sink in the model's main runs, so any that stays shuts the face, and limits the growth by assumption. A lack of deposition by the precursor alone, or a window's upper end, is therefore no sign that it's stable. Only bare C atoms and chains become graphite, so any other fragments can jam the face, and delay that by over 100 K.", "rev-vdW-DF2": 473.0, "r²SCAN+rVV10": 498.0, "optB88-vdW": 473.0}, {"member": "Ru(hfac)2(CO)2", "note": "No temperature can be given in rev-vdW-DF2, r²SCAN+rVV10, optB88-vdW and RPBE. The precursor's carbon has no sink in the model's main runs, so any that stays shuts the face, and limits the growth by assumption. A lack of deposition by the precursor alone, or a window's upper end, is therefore no sign that it's stable. In the other limit, if its carbon can also become graphite with no barrier, which may be too easy, the precursor alone still stops up to 650 °C in rev-vdW-DF2. Other residues, or fragments that don't reach bare C, can still shut the face, so that is no sign of stability either."}, {"member": "Ru(tmm)(CO)3", "note": "The precursor's carbon has no sink in the model's main runs, so any that stays shuts the face, and limits the growth by assumption. A lack of deposition by the precursor alone, or a window's upper end, is therefore no sign that it's stable. In the other limit, if its carbon can also become graphite with no barrier, which may be too easy, the precursor alone first goes on depositing at 300 °C in rev-vdW-DF2. Only bare C atoms and chains become graphite, so any other fragments can jam the face, and delay that by over 100 K.", "rev-vdW-DF2": 573.0, "r²SCAN+rVV10": 598.0, "optB88-vdW": 573.0, "RPBE": 473.0}, {"member": "Ru3(CO)12", "note": "Perhaps lower in RPBE. The precursor's carbon has no sink in the model's main runs, so any that stays shuts the face, and limits the growth by assumption. A lack of deposition by the precursor alone, or a window's upper end, is therefore no sign that it's stable. In the other limit, if its carbon can also become graphite with no barrier, which may be too easy, the precursor alone first goes on depositing at 100 °C in rev-vdW-DF2. Only bare C atoms and chains become graphite, so any other fragments can jam the face, and delay that by over 100 K.", "r²SCAN+rVV10": 398.0, "optB88-vdW": 348.0}, {"member": "RuCp2", "note": "No temperature can be given in RPBE. With shared crowding, 623 K. The precursor's carbon has no sink in the model's main runs, so any that stays shuts the face, and limits the growth by assumption. A lack of deposition by the precursor alone, or a window's upper end, is therefore no sign that it's stable. In the other limit, if its carbon can also become graphite with no barrier, which may be too easy, the precursor alone first goes on depositing at 375 °C in rev-vdW-DF2. Only bare C atoms and chains become graphite, so any other fragments can jam the face, and delay that by over 100 K.", "rev-vdW-DF2": 648.0, "r²SCAN+rVV10": 673.0, "optB88-vdW": 623.0}, {"member": "[RuCl2(CO)3]2", "note": "The precursor's carbon has no sink in the model's main runs, so any that stays shuts the face, and limits the growth by assumption. A lack of deposition by the precursor alone, or a window's upper end, is therefore no sign that it's stable. In the other limit, if its carbon can also become graphite with no barrier, which may be too easy, the precursor alone first goes on depositing at 300 °C in rev-vdW-DF2. Only bare C atoms and chains become graphite, so any other fragments can jam the face, and delay that by over 100 K. RuCl3 (which is assumed to be as volatile as RuI3) leaves as fast as its vapour pressure in the model allows at 425 to 475 °C in rev-vdW-DF2; 375 to 550 °C in r²SCAN+rVV10; 425 to 525 °C in optB88-vdW. That rate is an upper bound, and the pressure can be several powers of ten off, so any etching, onset or end of growth there is unsure.", "rev-vdW-DF2": 573.0, "r²SCAN+rVV10": 623.0, "optB88-vdW": 598.0, "RPBE": 623.0}]}, {"quantity": "the width of the film's window of self-limited growth up to 400 °C, in K (25 for each temperature in it)", "methods_and_checks": ["Our own mean-field simulations of thermal ALD on one face of the film, every 25 °C from 50 to 650 °C, with rate constants from plane-wave DFT: rev-vdW-DF2's structures and vibrations, and each functional's single points. Doses are 10 Pa of the precursor for 2 s and 100 Pa of each co-reactant for 10 s. optB88-vdW is close kin to rev-vdW-DF2, and RPBE has no dispersion, which can give a molecule a false barrier to landing. The model has only the film's own surface and buries free carbon only where a quantity says so, so it can miss the decomposition that ends a real window. It assumes that by-products never return, so that an uphill cycle can run, that a dose of Si or B limits itself, and that just one layer of a compound film can react in a cycle, and mixes freely. It also assumes that H and a co-reactant's own species don't crowd the precursor's, though in DFT's layers they do. Many windows rest on that, so a note gives rev-vdW-DF2's value with shared crowding where it differs. Each cycle has its own list of steps, whose choice can change a carbon-bearing precursor's growth hundreds of times, and decide whether there is any. A full layer can jam, since a step's products need their whole size in it, which can give a false lack of growth. Growth counts as the film's where it's near its composition, the precursor doesn't go on depositing with its residues, and no one foreign solid stays favoured, with over one atom a nm² of its foreign elements on the face, through all the doses (in unlimited growth, the precursor's) of the last cycle, or of most of the last ones where they swing. One usually is after some dose, so a real film may be impure. Growth doesn't count as self-limited where a longer dose of the precursor, or of a co-reactant with Al or Zn, was found to raise the deposit steeply, to several layers. All four functionals put every checked deposition from a halide, a carbonyl or RuO4 too far uphill, by about half of its enthalpy's mean size, so a lack of growth, or etching, may be false even where they agree. This model missed our pass mark against published processes (70% of each outcome right, and temperatures within 50 K, better than guessing their median and 75% in order). So did an earlier version, whose cases guided its changes. It ran at its own doses, on flat faces, and is fitted to no case, but wasn't built blind to any. Growth counted, self-limited or not, at any temperature that the paper tried, unless one foreign solid stayed favoured. The figures are rev-vdW-DF2's. Its new cases are too few for a pass. Of 6 processes that grew the metal, it grew it in 3, but all of those are just old cases with one more dose. In 6 that grew an oxide or a nitride, it grew no metal, but nothing else either. For 7 precursors, its temperatures of decomposition were a mean 219 K from the published ones (42% of the absolute temperature; +162 K with its sign), or 120 K (23%; +40 K) if their carbon can become graphite, against 85 K for guessing their median. Many of the published ones are only upper bounds, and one is disputed. On the old cases, which are no test of the changes, it grew the metal in 19 of the 24 that did (RPBE in 4, and rev-vdW-DF2 in 2 if every adsorbate crowds every other), and wrongly in 3 of the 11 that didn't. It was off by 78 K (16%; +58 K) in 18 lowest reported temperatures of growth, against 47 K for guessing, and by 267 K (50%; +255 K) in 8 of decomposition, or 126 K (24%; +37 K) with graphite, against 86 K. Temperatures outside 50 to 650 °C count as those ends, and without graphite 9 of the 15 precursors didn't decompose below 650 °C. Most of the processes that grew the metal burn the ligands of Ru, Rh or Ir, and none confirms the model's growth from a chloride, or of a silicide or an aluminide. The model also missed our pass mark on published processes for Co, Cu, Ni, Pt, W and four nitrides, with no silicide or aluminide among them. They were listed beforehand, but the model was then changed after runs on closely related cycles, and a few weren't calculated. In rev-vdW-DF2 it grew the metal in 13 of 15 that did (7 if every adsorbate crowds every other, and 4 in RPBE), though two of those were only a Cu precursor's own decomposition. The count stayed at 13 until more of nitrogen's steps were added, which made it 14, but that came after these results had been seen, so the gain is no test. It grew the metal in just 2 of 12 more that had been set aside as poorer tests. It grew a conducting nitride in 2 of 10 that did, and only from 450 °C. Of 28 that gave an oxide, another nitride or nothing, it wrongly grew the conductor in 11 (4 with that crowding), and nothing in 14. With O₂ or O₃ as the only co-reactant, all 12 processes of Co, Cu, Ni and W really gave oxides, but it gave the metal in 7. It was off by a mean 122 K (23% of the absolute temperature; +89 K with its sign) in 11 lowest reported temperatures of growth, most of all on the nitrides, against 79 K for guessing their median. In 11 temperatures of decomposition, many only bounds and none on Cu or Ni, it was off by 264 K (51%; +264 K), or 135 K (26%; +84 K) with graphite, against 66 K. Those figures count as 650 °C the 2 that didn't grow below that, and the 7 that didn't decompose (1 with graphite)."], "members": [{"member": "Ru(C2H5)Cp(CO)2", "note": "With shared crowding, 0 K. The precursor's own deposition leaves 150 K of rev-vdW-DF2's window if its carbon can also become graphite with no barrier. At 325 °C rev-vdW-DF2 favours solid C after Ru(C2H5)Cp(CO)2, by 0.82 eV an atom; and RuO2 after O3, by 0.78 eV an atom. The model keeps such atoms on top, for another dose to remove, so a real film may be less pure, or that solid. The precursor's carbon has no sink in the model's main runs, so any that stays shuts the face, and limits the growth by assumption. A lack of deposition by the precursor alone, or a window's upper end, is therefore no sign that it's stable. In the other limit, if its carbon can also become graphite with no barrier, which may be too easy, the precursor alone first goes on depositing at 375 °C in rev-vdW-DF2. Only bare C atoms and chains become graphite, so any other fragments can jam the face, and delay that by over 100 K. Up to 400 °C the film is etched as RuO4 in only some functionals (375 to 400 °C in RPBE), so that may be their error."}, {"member": "Ru(C6H6)(chd)", "note": "With shared crowding, 0 K. The precursor's own deposition leaves 75 K of rev-vdW-DF2's window if its carbon can also become graphite with no barrier. At 300 °C rev-vdW-DF2 favours solid C after Ru(C6H6)(chd), by 0.56 eV an atom; and RuO2 after O3, by 0.80 eV an atom. The model keeps such atoms on top, for another dose to remove, so a real film may be less pure, or that solid. Its outcome depends on steps whose tops weren't found. The precursor's carbon has no sink in the model's main runs, so any that stays shuts the face, and limits the growth by assumption. A lack of deposition by the precursor alone, or a window's upper end, is therefore no sign that it's stable. In the other limit, if its carbon can also become graphite with no barrier, which may be too easy, the precursor alone first goes on depositing at 50 °C in rev-vdW-DF2. Only bare C atoms and chains become graphite, so any other fragments can jam the face, and delay that by over 100 K. Growth counts as self-limited at 275 to 650 °C in r²SCAN+rVV10, though it's unlimited at a lower temperature. Only thresholds tell the two apart, so it may still rise in step with the dose. Up to 400 °C the film is etched as RuO4 in only some functionals (350 to 400 °C in RPBE), so that may be their error.", "rev-vdW-DF2": 250.0, "r²SCAN+rVV10": 150.0, "optB88-vdW": 250.0, "RPBE": 0.0}, {"member": "Ru(C6H6)(tmm)", "note": "With shared crowding, 0 K. The precursor's own deposition leaves 100 K of rev-vdW-DF2's window if its carbon can also become graphite with no barrier. At 300 °C rev-vdW-DF2 favours solid C after Ru(C6H6)(tmm), by 0.70 eV an atom; and RuO2 after O3, by 0.80 eV an atom. The model keeps such atoms on top, for another dose to remove, so a real film may be less pure, or that solid. The precursor's carbon has no sink in the model's main runs, so any that stays shuts the face, and limits the growth by assumption. A lack of deposition by the precursor alone, or a window's upper end, is therefore no sign that it's stable. In the other limit, if its carbon can also become graphite with no barrier, which may be too easy, the precursor alone first goes on depositing at 275 °C in rev-vdW-DF2. Only bare C atoms and chains become graphite, so any other fragments can jam the face, and delay that by over 100 K. Up to 400 °C the film is etched as RuO4 in only some functionals (350 to 400 °C in RPBE), so that may be their error.", "rev-vdW-DF2": 250.0, "r²SCAN+rVV10": 225.0, "optB88-vdW": 250.0, "RPBE": 0.0}, {"member": "Ru(CH2CHCH2)2(cod)", "note": "With shared crowding, 0 K. The precursor's own deposition leaves 150 K of rev-vdW-DF2's window if its carbon can also become graphite with no barrier. At 300 °C rev-vdW-DF2 favours solid C after Ru(CH2CHCH2)2(cod), by 0.76 eV an atom; and RuO2 after O3, by 0.80 eV an atom. The model keeps such atoms on top, for another dose to remove, so a real film may be less pure, or that solid. The precursor's carbon has no sink in the model's main runs, so any that stays shuts the face, and limits the growth by assumption. A lack of deposition by the precursor alone, or a window's upper end, is therefore no sign that it's stable. In the other limit, if its carbon can also become graphite with no barrier, which may be too easy, the precursor alone first goes on depositing at 350 °C in rev-vdW-DF2. Only bare C atoms and chains become graphite, so any other fragments can jam the face, and delay that by over 100 K. At 300 °C in optB88-vdW the cycles don't settle, but swing, and their mean is given. Such swings need the model's uniform layer, and may not be real. Up to 400 °C the film is etched as RuO4 in only some functionals (350 to 400 °C in RPBE), so that may be their error.", "rev-vdW-DF2": 225.0, "r²SCAN+rVV10": 225.0, "RPBE": 0.0}, {"member": "Ru(CH2CHCHCH2)(CO)3", "note": "With shared crowding, 0 K. The precursor's own deposition leaves 150 K of rev-vdW-DF2's window if its carbon can also become graphite with no barrier. At 250 °C rev-vdW-DF2 favours solid C after Ru(CH2CHCHCH2)(CO)3, by 0.99 eV an atom; and RuO2 after O3, by 0.84 eV an atom. The model keeps such atoms on top, for another dose to remove, so a real film may be less pure, or that solid. As the precursor lands, a ligand already lets go of much of its hold on the metal, so its binding includes that, and its first barriers aren't those of the whole molecule. Whether a search finds such a form is partly chance, and can make similar precursors' binding differ by over 2 eV. The precursor's carbon has no sink in the model's main runs, so any that stays shuts the face, and limits the growth by assumption. A lack of deposition by the precursor alone, or a window's upper end, is therefore no sign that it's stable. In the other limit, if its carbon can also become graphite with no barrier, which may be too easy, the precursor alone first goes on depositing at 250 °C in rev-vdW-DF2. Only bare C atoms and chains become graphite, so any other fragments can jam the face, and delay that by over 100 K. At 100 °C in optB88-vdW the cycles don't settle, but swing, and their mean is given. Such swings need the model's uniform layer, and may not be real.", "rev-vdW-DF2": 325.0, "r²SCAN+rVV10": 275.0, "RPBE": 250.0}, {"member": "Ru(CH2CHCHCH2)(PhEt)", "note": "With shared crowding, 0 K. The precursor's own deposition leaves 50 K of rev-vdW-DF2's window if its carbon can also become graphite with no barrier. At 300 °C rev-vdW-DF2 favours solid C after Ru(CH2CHCHCH2)(PhEt), by 1.11 eV an atom; and RuO2 after O3, by 0.80 eV an atom. The model keeps such atoms on top, for another dose to remove, so a real film may be less pure, or that solid. As the precursor lands, a ligand already lets go of much of its hold on the metal, so its binding includes that, and its first barriers aren't those of the whole molecule. Whether a search finds such a form is partly chance, and can make similar precursors' binding differ by over 2 eV. The precursor's carbon has no sink in the model's main runs, so any that stays shuts the face, and limits the growth by assumption. A lack of deposition by the precursor alone, or a window's upper end, is therefore no sign that it's stable. Only bare C atoms and chains become graphite, so any other fragments can jam the face, and delay that by over 100 K. Up to 400 °C the film is etched as RuO4 in only some functionals (375 to 400 °C in RPBE), so that may be their error.", "rev-vdW-DF2": 250.0, "r²SCAN+rVV10": 225.0, "optB88-vdW": 250.0}, {"member": "Ru(CH3)Cp(CO)2", "note": "With shared crowding, 0 K. At 325 °C rev-vdW-DF2 favours solid C after Ru(CH3)Cp(CO)2, by 0.86 eV an atom; and RuO2 after O3, by 0.78 eV an atom. The model keeps such atoms on top, for another dose to remove, so a real film may be less pure, or that solid. The precursor's carbon has no sink in the model's main runs, so any that stays shuts the face, and limits the growth by assumption. A lack of deposition by the precursor alone, or a window's upper end, is therefore no sign that it's stable. In the other limit, if its carbon can also become graphite with no barrier, which may be too easy, the precursor alone first goes on depositing at 400 °C in rev-vdW-DF2. Only bare C atoms and chains become graphite, so any other fragments can jam the face, and delay that by over 100 K. Up to 400 °C the film is etched as RuO4 in only some functionals (375 to 400 °C in RPBE), so that may be their error."}, {"member": "Ru(CO)5", "note": "With shared crowding, 0 K. At 75 °C rev-vdW-DF2 favours solid RuO2 after O3, by 0.95 eV an atom; and RuO2 after H2, by 0.69 eV an atom. The model keeps such atoms on top, for another dose to remove, so a real film may be less pure, or that solid. The precursor's carbon has no sink in the model's main runs, so any that stays shuts the face, and limits the growth by assumption. A lack of deposition by the precursor alone, or a window's upper end, is therefore no sign that it's stable. In the other limit, if its carbon can also become graphite with no barrier, which may be too easy, the precursor alone first goes on depositing at 75 °C in rev-vdW-DF2. Only bare C atoms and chains become graphite, so any other fragments can jam the face, and delay that by over 100 K.", "RPBE": 0.0}, {"member": "Ru(EtCp)(dmpd)", "note": "With shared crowding, 0 K. The precursor's own deposition leaves 50 K of rev-vdW-DF2's window if its carbon can also become graphite with no barrier. At 300 °C rev-vdW-DF2 favours solid C after Ru(EtCp)(dmpd), by 0.68 eV an atom; and RuO2 after O3, by 0.80 eV an atom. The model keeps such atoms on top, for another dose to remove, so a real film may be less pure, or that solid. The precursor's carbon has no sink in the model's main runs, so any that stays shuts the face, and limits the growth by assumption. A lack of deposition by the precursor alone, or a window's upper end, is therefore no sign that it's stable. In the other limit, if its carbon can also become graphite with no barrier, which may be too easy, the precursor alone first goes on depositing at 250 °C in rev-vdW-DF2. Only bare C atoms and chains become graphite, so any other fragments can jam the face, and delay that by over 100 K. Up to 400 °C the film is etched as RuO4 in only some functionals (350 to 400 °C in RPBE), so that may be their error.", "rev-vdW-DF2": 225.0, "RPBE": 0.0}, {"member": "Ru(EtCp)2", "note": "With shared crowding, 0 K. The precursor's own deposition leaves 75 K of rev-vdW-DF2's window if its carbon can also become graphite with no barrier. At 300 °C rev-vdW-DF2 favours solid C after Ru(EtCp)2, by 0.58 eV an atom; and RuO2 after O3, by 0.80 eV an atom. The model keeps such atoms on top, for another dose to remove, so a real film may be less pure, or that solid. The precursor's carbon has no sink in the model's main runs, so any that stays shuts the face, and limits the growth by assumption. A lack of deposition by the precursor alone, or a window's upper end, is therefore no sign that it's stable. In the other limit, if its carbon can also become graphite with no barrier, which may be too easy, the precursor alone first goes on depositing at 250 °C in rev-vdW-DF2. Only bare C atoms and chains become graphite, so any other fragments can jam the face, and delay that by over 100 K. Up to 400 °C the film is etched as RuO4 in only some functionals (350 to 400 °C in RPBE), so that may be their error.", "rev-vdW-DF2": 250.0, "r²SCAN+rVV10": 225.0, "optB88-vdW": 250.0, "RPBE": 0.0}, {"member": "Ru(Me-amd)2(CO)2", "note": "With shared crowding, 100 K. The precursor's own deposition leaves 0 K of rev-vdW-DF2's window if its carbon can also become graphite with no barrier. At 300 °C rev-vdW-DF2 favours solid C after Ru(Me-amd)2(CO)2, by 1.02 eV an atom; and RuO2 after O3, by 0.80 eV an atom. The model keeps such atoms on top, for another dose to remove, so a real film may be less pure, or that solid. As the precursor lands, a ligand already lets go of much of its hold on the metal, so its binding includes that, and its first barriers aren't those of the whole molecule. Whether a search finds such a form is partly chance, and can make similar precursors' binding differ by over 2 eV. The precursor's carbon has no sink in the model's main runs, so any that stays shuts the face, and limits the growth by assumption. A lack of deposition by the precursor alone, or a window's upper end, is therefore no sign that it's stable. Only bare C atoms and chains become graphite, so any other fragments can jam the face, and delay that by over 100 K. At 225 °C in r²SCAN+rVV10 the cycles don't settle, but swing, and their mean is given. Such swings need the model's uniform layer, and may not be real. Up to 400 °C the film is etched as RuO4 in only some functionals (350 to 400 °C in RPBE), so that may be their error.", "rev-vdW-DF2": 250.0, "optB88-vdW": 250.0, "RPBE": 0.0}, {"member": "Ru(MeCp)2", "note": "With shared crowding, 0 K. At 300 °C rev-vdW-DF2 favours solid C after Ru(MeCp)2, by 0.68 eV an atom; and RuO2 after O3, by 0.80 eV an atom. The model keeps such atoms on top, for another dose to remove, so a real film may be less pure, or that solid. The precursor's carbon has no sink in the model's main runs, so any that stays shuts the face, and limits the growth by assumption. A lack of deposition by the precursor alone, or a window's upper end, is therefore no sign that it's stable. In the other limit, if its carbon can also become graphite with no barrier, which may be too easy, the precursor alone first goes on depositing at 375 °C in rev-vdW-DF2. Only bare C atoms and chains become graphite, so any other fragments can jam the face, and delay that by over 100 K. Up to 400 °C the film is etched as RuO4 in only some functionals (350 to 400 °C in RPBE), so that may be their error.", "rev-vdW-DF2": 225.0, "optB88-vdW": 225.0, "RPBE": 0.0}, {"member": "Ru(PF3)5", "note": "Up to 400 °C the film is etched as RuO4 in only some functionals (350 to 400 °C in RPBE), so that may be their error.", "rev-vdW-DF2": 0.0, "r²SCAN+rVV10": 0.0, "optB88-vdW": 0.0, "RPBE": 0.0}, {"member": "Ru(PhEt)(chd)", "note": "With shared crowding, 0 K. The precursor's own deposition leaves 50 K of rev-vdW-DF2's window if its carbon can also become graphite with no barrier. At 300 °C rev-vdW-DF2 favours solid C after Ru(PhEt)(chd), by 1.25 eV an atom; and RuO2 after O3, by 0.80 eV an atom. The model keeps such atoms on top, for another dose to remove, so a real film may be less pure, or that solid. The precursor's carbon has no sink in the model's main runs, so any that stays shuts the face, and limits the growth by assumption. A lack of deposition by the precursor alone, or a window's upper end, is therefore no sign that it's stable. In the other limit, if its carbon can also become graphite with no barrier, which may be too easy, the precursor alone first goes on depositing at 225 °C in rev-vdW-DF2. Only bare C atoms and chains become graphite, so any other fragments can jam the face, and delay that by over 100 K. Up to 400 °C the film is etched as RuO4 in only some functionals (350 to 400 °C in RPBE), so that may be their error.", "rev-vdW-DF2": 250.0, "r²SCAN+rVV10": 225.0, "optB88-vdW": 250.0, "RPBE": 0.0}, {"member": "Ru(acac)2(CO)2", "note": "With shared crowding, 125 K. The precursor's own deposition leaves 75 K of rev-vdW-DF2's window if its carbon can also become graphite with no barrier. At 250 °C rev-vdW-DF2 favours solid C after Ru(acac)2(CO)2, by 0.87 eV an atom; and RuO2 after O3, by 0.84 eV an atom. The model keeps such atoms on top, for another dose to remove, so a real film may be less pure, or that solid. The precursor's carbon has no sink in the model's main runs, so any that stays shuts the face, and limits the growth by assumption. A lack of deposition by the precursor alone, or a window's upper end, is therefore no sign that it's stable. Only bare C atoms and chains become graphite, so any other fragments can jam the face, and delay that by over 100 K. Up to 400 °C the film is etched as RuO4 in only some functionals (350 to 400 °C in RPBE), so that may be their error.", "rev-vdW-DF2": 325.0, "r²SCAN+rVV10": 275.0, "optB88-vdW": 275.0, "RPBE": 0.0}, {"member": "Ru(acac)3", "note": "With shared crowding, 100 K. The precursor's own deposition leaves 50 K of rev-vdW-DF2's window if its carbon can also become graphite with no barrier. At 275 °C rev-vdW-DF2 favours solid C after Ru(acac)3, by 0.83 eV an atom; and RuO2 after O3, by 0.82 eV an atom. The model keeps such atoms on top, for another dose to remove, so a real film may be less pure, or that solid. The precursor's carbon has no sink in the model's main runs, so any that stays shuts the face, and limits the growth by assumption. A lack of deposition by the precursor alone, or a window's upper end, is therefore no sign that it's stable. Only bare C atoms and chains become graphite, so any other fragments can jam the face, and delay that by over 100 K. Up to 400 °C the film is etched as RuO4 in only some functionals (350 to 400 °C in RPBE), so that may be their error.", "rev-vdW-DF2": 275.0, "r²SCAN+rVV10": 250.0, "optB88-vdW": 250.0, "RPBE": 0.0}, {"member": "Ru(chd)(CO)3", "note": "With shared crowding, 0 K. At 100 °C rev-vdW-DF2 favours solid C after Ru(chd)(CO)3, by 0.05 eV an atom; and RuO2 after O3, by 0.94 eV an atom; and RuO2 after H2, by 0.41 eV an atom. The model keeps such atoms on top, for another dose to remove, so a real film may be less pure, or that solid. The precursor's carbon has no sink in the model's main runs, so any that stays shuts the face, and limits the growth by assumption. A lack of deposition by the precursor alone, or a window's upper end, is therefore no sign that it's stable. In the other limit, if its carbon can also become graphite with no barrier, which may be too easy, the precursor alone first goes on depositing at 100 °C in rev-vdW-DF2. Only bare C atoms and chains become graphite, so any other fragments can jam the face, and delay that by over 100 K.", "RPBE": 0.0}, {"member": "Ru(cod)(CO)3", "note": "With shared crowding, 0 K. The precursor's own deposition leaves 25 K of rev-vdW-DF2's window if its carbon can also become graphite with no barrier. At 350 °C rev-vdW-DF2 favours solid C after Ru(cod)(CO)3, by 0.88 eV an atom; and RuO2 after O3, by 0.77 eV an atom. The model keeps such atoms on top, for another dose to remove, so a real film may be less pure, or that solid. The precursor's carbon has no sink in the model's main runs, so any that stays shuts the face, and limits the growth by assumption. A lack of deposition by the precursor alone, or a window's upper end, is therefore no sign that it's stable. In the other limit, if its carbon can also become graphite with no barrier, which may be too easy, the precursor alone first goes on depositing at 325 °C in rev-vdW-DF2. Only bare C atoms and chains become graphite, so any other fragments can jam the face, and delay that by over 100 K. At 300 °C in rev-vdW-DF2; 325 to 375 °C in optB88-vdW; 350 to 400 °C in RPBE the cycles don't settle, but swing, and their mean is given. Such swings need the model's uniform layer, and may not be real. Up to 400 °C the film is etched as RuO4 in only some functionals (375 °C in RPBE), so that may be their error.", "rev-vdW-DF2": 125.0, "r²SCAN+rVV10": 100.0, "RPBE": 0.0}, {"member": "Ru(cymene)(chd)", "note": "With shared crowding, 0 K. The precursor's own deposition leaves 75 K of rev-vdW-DF2's window if its carbon can also become graphite with no barrier. At 300 °C rev-vdW-DF2 favours solid C after Ru(cymene)(chd), by 0.74 eV an atom; and RuO2 after O3, by 0.80 eV an atom. The model keeps such atoms on top, for another dose to remove, so a real film may be less pure, or that solid. The precursor's carbon has no sink in the model's main runs, so any that stays shuts the face, and limits the growth by assumption. A lack of deposition by the precursor alone, or a window's upper end, is therefore no sign that it's stable. In the other limit, if its carbon can also become graphite with no barrier, which may be too easy, the precursor alone first goes on depositing at 250 °C in rev-vdW-DF2. Only bare C atoms and chains become graphite, so any other fragments can jam the face, and delay that by over 100 K. Up to 400 °C the film is etched as RuO4 in only some functionals (350 to 400 °C in RPBE), so that may be their error.", "rev-vdW-DF2": 250.0, "r²SCAN+rVV10": 225.0, "optB88-vdW": 250.0, "RPBE": 0.0}, {"member": "Ru(cymene)(tmm)", "note": "With shared crowding, 0 K. The precursor's own deposition leaves 75 K of rev-vdW-DF2's window if its carbon can also become graphite with no barrier. At 300 °C rev-vdW-DF2 favours solid C after Ru(cymene)(tmm), by 0.82 eV an atom; and RuO2 after O3, by 0.80 eV an atom. The model keeps such atoms on top, for another dose to remove, so a real film may be less pure, or that solid. The precursor's carbon has no sink in the model's main runs, so any that stays shuts the face, and limits the growth by assumption. A lack of deposition by the precursor alone, or a window's upper end, is therefore no sign that it's stable. In the other limit, if its carbon can also become graphite with no barrier, which may be too easy, the precursor alone first goes on depositing at 250 °C in rev-vdW-DF2. Only bare C atoms and chains become graphite, so any other fragments can jam the face, and delay that by over 100 K. Up to 400 °C the film is etched as RuO4 in only some functionals (350 to 400 °C in RPBE), so that may be their error.", "rev-vdW-DF2": 250.0, "r²SCAN+rVV10": 225.0, "optB88-vdW": 225.0, "RPBE": 0.0}, {"member": "Ru(dmbd)(CO)3", "note": "With shared crowding, 0 K. The precursor's own deposition leaves 100 K of rev-vdW-DF2's window if its carbon can also become graphite with no barrier. At 300 °C rev-vdW-DF2 favours solid C after Ru(dmbd)(CO)3, by 0.78 eV an atom; and RuO2 after O3, by 0.80 eV an atom. The model keeps such atoms on top, for another dose to remove, so a real film may be less pure, or that solid. The precursor's carbon has no sink in the model's main runs, so any that stays shuts the face, and limits the growth by assumption. A lack of deposition by the precursor alone, or a window's upper end, is therefore no sign that it's stable. In the other limit, if its carbon can also become graphite with no barrier, which may be too easy, the precursor alone first goes on depositing at 275 °C in rev-vdW-DF2. Only bare C atoms and chains become graphite, so any other fragments can jam the face, and delay that by over 100 K.", "rev-vdW-DF2": 250.0, "r²SCAN+rVV10": 225.0, "optB88-vdW": 225.0, "RPBE": 250.0}, {"member": "Ru(dmpd)2", "note": "With shared crowding, 0 K. The precursor's own deposition leaves 0 K of rev-vdW-DF2's window if its carbon can also become graphite with no barrier. At 325 °C rev-vdW-DF2 favours solid C after Ru(dmpd)2, by 1.11 eV an atom; and RuO2 after O3, by 0.78 eV an atom. The model keeps such atoms on top, for another dose to remove, so a real film may be less pure, or that solid. The precursor's carbon has no sink in the model's main runs, so any that stays shuts the face, and limits the growth by assumption. A lack of deposition by the precursor alone, or a window's upper end, is therefore no sign that it's stable. Only bare C atoms and chains become graphite, so any other fragments can jam the face, and delay that by over 100 K. Up to 400 °C the film is etched as RuO4 in only some functionals (350 to 400 °C in RPBE), so that may be their error.", "RPBE": 0.0}, {"member": "Ru(hfac)2(CO)2", "note": "With shared crowding, 50 K. At 250 °C rev-vdW-DF2 favours solid C after Ru(hfac)2(CO)2, by 0.33 eV an atom; and RuO2 after O3, by 0.84 eV an atom. The model keeps such atoms on top, for another dose to remove, so a real film may be less pure, or that solid. The precursor's carbon has no sink in the model's main runs, so any that stays shuts the face, and limits the growth by assumption. A lack of deposition by the precursor alone, or a window's upper end, is therefore no sign that it's stable. In the other limit, if its carbon can also become graphite with no barrier, which may be too easy, the precursor alone still stops up to 650 °C in rev-vdW-DF2. Other residues, or fragments that don't reach bare C, can still shut the face, so that is no sign of stability either. Up to 400 °C the film is etched as RuO4 in only some functionals (350 to 400 °C in RPBE), so that may be their error.", "rev-vdW-DF2": 325.0, "r²SCAN+rVV10": 300.0, "optB88-vdW": 325.0, "RPBE": 0.0}, {"member": "Ru(tmm)(CO)3", "note": "With shared crowding, 50 K. At 250 °C rev-vdW-DF2 favours solid C after Ru(tmm)(CO)3, by 1.01 eV an atom; and RuO2 after O3, by 0.84 eV an atom. The model keeps such atoms on top, for another dose to remove, so a real film may be less pure, or that solid. The precursor's carbon has no sink in the model's main runs, so any that stays shuts the face, and limits the growth by assumption. A lack of deposition by the precursor alone, or a window's upper end, is therefore no sign that it's stable. In the other limit, if its carbon can also become graphite with no barrier, which may be too easy, the precursor alone first goes on depositing at 300 °C in rev-vdW-DF2. Only bare C atoms and chains become graphite, so any other fragments can jam the face, and delay that by over 100 K.", "rev-vdW-DF2": 300.0, "r²SCAN+rVV10": 275.0, "optB88-vdW": 275.0, "RPBE": 250.0}, {"member": "Ru3(CO)12", "note": "With shared crowding, 0 K. At 75 °C rev-vdW-DF2 favours solid RuO2 after O3, by 0.95 eV an atom; and RuO2 after H2, by 0.69 eV an atom. The model keeps such atoms on top, for another dose to remove, so a real film may be less pure, or that solid. The precursor's carbon has no sink in the model's main runs, so any that stays shuts the face, and limits the growth by assumption. A lack of deposition by the precursor alone, or a window's upper end, is therefore no sign that it's stable. In the other limit, if its carbon can also become graphite with no barrier, which may be too easy, the precursor alone first goes on depositing at 100 °C in rev-vdW-DF2. Only bare C atoms and chains become graphite, so any other fragments can jam the face, and delay that by over 100 K.", "RPBE": 0.0}, {"member": "RuCp2", "note": "With shared crowding, 0 K. The precursor's own deposition leaves 150 K of rev-vdW-DF2's window if its carbon can also become graphite with no barrier. At 325 °C rev-vdW-DF2 favours solid C after RuCp2, by 0.77 eV an atom; and RuO2 after O3, by 0.78 eV an atom. The model keeps such atoms on top, for another dose to remove, so a real film may be less pure, or that solid. The precursor's carbon has no sink in the model's main runs, so any that stays shuts the face, and limits the growth by assumption. A lack of deposition by the precursor alone, or a window's upper end, is therefore no sign that it's stable. In the other limit, if its carbon can also become graphite with no barrier, which may be too easy, the precursor alone first goes on depositing at 375 °C in rev-vdW-DF2. Only bare C atoms and chains become graphite, so any other fragments can jam the face, and delay that by over 100 K. Up to 400 °C the film is etched as RuO4 in only some functionals (350 to 400 °C in RPBE), so that may be their error.", "RPBE": 0.0}, {"member": "RuH2(PF3)4", "note": "Up to 400 °C the film is etched as RuO4 in only some functionals (350 to 400 °C in RPBE), so that may be their error.", "rev-vdW-DF2": 0.0, "r²SCAN+rVV10": 0.0, "optB88-vdW": 0.0, "RPBE": 0.0}, {"member": "[RuCl2(CO)3]2", "note": "With shared crowding, 0 K. At 250 °C rev-vdW-DF2 favours solid RuO2 after O3, by 0.84 eV an atom. The model keeps such atoms on top, for another dose to remove, so a real film may be less pure, or that solid. The precursor's carbon has no sink in the model's main runs, so any that stays shuts the face, and limits the growth by assumption. A lack of deposition by the precursor alone, or a window's upper end, is therefore no sign that it's stable. In the other limit, if its carbon can also become graphite with no barrier, which may be too easy, the precursor alone first goes on depositing at 300 °C in rev-vdW-DF2. Only bare C atoms and chains become graphite, so any other fragments can jam the face, and delay that by over 100 K. RuCl3 (which is assumed to be as volatile as RuI3) leaves as fast as its vapour pressure in the model allows at 425 to 475 °C in rev-vdW-DF2; 375 to 550 °C in r²SCAN+rVV10; 425 to 525 °C in optB88-vdW. That rate is an upper bound, and the pressure can be several powers of ten off, so any etching, onset or end of growth there is unsure."}]}]}